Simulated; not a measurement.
{"series": "Thermal ALD on Ir(111) with O2 and then NH3", "what_changes": "the metal's precursor", "about": "These values are gathered from the members' own records, and the series may have further members that aren't given here. A pair of members is compared in the methods that have both. The methods disagree on it if two put it in opposite orders, each by more than any stated margin, and it's otherwise too close to tell if one is within that margin. Signs are counted likewise. A percentage is null where the mean size is within the margin. Agreement between methods doesn't show that they're right.", "quantities": [{"quantity": "the lowest temperature at which the film grows, limited or not, in K", "methods_and_checks": ["Our own mean-field simulations of thermal ALD on one face of the film, every 25 °C from 50 to 650 °C, with rate constants from plane-wave DFT: rev-vdW-DF2's structures and vibrations, and each functional's single points. Doses are 10 Pa of the precursor for 2 s and 100 Pa of each co-reactant for 10 s. optB88-vdW is close kin to rev-vdW-DF2, and RPBE has no dispersion, which can give a molecule a false barrier to landing. The model has only the film's own surface and buries free carbon only where a quantity says so, so it can miss the decomposition that ends a real window. It assumes that by-products never return, so that an uphill cycle can run, that a dose of Si or B limits itself, and that just one layer of a compound film can react in a cycle, and mixes freely. It also assumes that H and a co-reactant's own species don't crowd the precursor's, though in DFT's layers they do. Many windows rest on that, so a note gives rev-vdW-DF2's value with shared crowding where it differs. Each cycle has its own list of steps, whose choice can change a carbon-bearing precursor's growth hundreds of times, and decide whether there is any. A full layer can jam, since a step's products need their whole size in it, which can give a false lack of growth. Growth can be very sensitive to those sizes: making one residue 7% smaller cut one cycle's a hundredfold, and giving fragments that differ only in H their own sizes, in place of one, moved some onsets by over 200 K, in several functionals alike. Growth counts as the film's where it's near its composition, the precursor doesn't go on depositing with its residues, and no one foreign solid stays favoured, with over one atom a nm² of its foreign elements on the face, through all the doses (in unlimited growth, the precursor's) of the last cycle, or of most of the last ones where they swing. One usually is after some dose, so a real film may be impure. Growth doesn't count as self-limited where a longer dose of the precursor, or of a co-reactant with Al or Zn, was found to raise the deposit steeply, to several layers. All four functionals put every checked deposition from a halide, a carbonyl or RuO4 too far uphill, by about half of its enthalpy's mean size, so a lack of growth, or etching, may be false even where they agree. This model missed our pass mark against published processes (70% of each outcome right, and temperatures within 50 K, better than guessing their median and 75% in order). So did an earlier version, whose cases guided its changes. It ran at its own doses, on flat faces, and is fitted to no case, but wasn't built blind to any. Growth counted, self-limited or not, at any temperature that the paper tried, unless one foreign solid stayed favoured. The figures are rev-vdW-DF2's. Its new cases are too few for a pass. Of 6 processes that grew the metal, it grew it in 3, but all of those are just old cases with one more dose. In 6 that grew an oxide or a nitride, it grew no metal, but nothing else either. For 7 precursors, its temperatures of decomposition were a mean 219 K from the published ones (42% of the absolute temperature; +162 K with its sign), or 120 K (23%; +40 K) if their carbon can become graphite, against 85 K for guessing their median. Many of the published ones are only upper bounds, and one is disputed. On the old cases, which are no test of the changes, it grew the metal in 19 of the 24 that did (RPBE in 4, and rev-vdW-DF2 in 2 if every adsorbate crowds every other), and wrongly in 3 of the 11 that didn't. It was off by 78 K (16%; +58 K) in 18 lowest reported temperatures of growth, against 47 K for guessing, and by 267 K (50%; +255 K) in 8 of decomposition, or 126 K (24%; +37 K) with graphite, against 86 K. Temperatures outside 50 to 650 °C count as those ends, and without graphite 9 of the 15 precursors didn't decompose below 650 °C. Most of the processes that grew the metal burn the ligands of Ru, Rh or Ir, and none confirms the model's growth from a chloride, or of a silicide or an aluminide. The model also missed our pass mark on published processes for Co, Cu, Ni, Pt, W and four nitrides, with no silicide or aluminide among them. They were listed beforehand, but the model was then changed after runs on closely related cycles, and a few weren't calculated. In rev-vdW-DF2 it grew the metal in 13 of 15 that did (7 if every adsorbate crowds every other, and 4 in RPBE), though two of those were only a Cu precursor's own decomposition. The count stayed at 13 until more of nitrogen's steps were added, which made it 14, but that came after these results had been seen, so the gain is no test. It grew the metal in just 2 of 12 more that had been set aside as poorer tests. It grew a conducting nitride in 2 of 10 that did, and only from 450 °C. Of 28 that gave an oxide, another nitride or nothing, it wrongly grew the conductor in 11 (4 with that crowding), and nothing in 14. With O₂ or O₃ as the only co-reactant, all 12 processes of Co, Cu, Ni and W really gave oxides, but it gave the metal in 7. It was off by a mean 122 K (23% of the absolute temperature; +89 K with its sign) in 11 lowest reported temperatures of growth, most of all on the nitrides, against 79 K for guessing their median. In 11 temperatures of decomposition, many only bounds and none on Cu or Ni, it was off by 264 K (51%; +264 K), or 135 K (26%; +84 K) with graphite, against 66 K. Those figures count as 650 °C the 2 that didn't grow below that, and the 7 that didn't decompose (1 with graphite)."], "members": [{"member": "Ir(C2H4)2(acac)", "note": "None up to 923 K in RPBE. With shared crowding, 573 K. The cycles already deposit from 398 K in rev-vdW-DF2 (solid C), 398 K in r²SCAN+rVV10 (solid C) and 448 K in optB88-vdW (solid C), and only the favouring of that solid keeps this from counting. How much of it would form wasn't calculated. At 275 °C rev-vdW-DF2 favours solid C after Ir(C2H4)2(acac), by 1.04 eV an atom; and IrO2 after O2, by 0.44 eV an atom. The model keeps such atoms on top, for another dose to remove, so a real film may be less pure, or that solid. The precursor's carbon has no sink in the model's main runs, so any that stays shuts the face, and limits the growth by assumption. A lack of deposition by the precursor alone, or a window's upper end, is therefore no sign that it's stable. Only bare C atoms and chains become graphite, so any other fragments can jam the face, and delay that by over 100 K. IrO2 or IrO3 leaves as fast as its vapour pressure in the model allows at 325 to 650 °C in rev-vdW-DF2; 500 to 650 °C in r²SCAN+rVV10; 325 to 650 °C in optB88-vdW. That rate is an upper bound, and the pressure can be several powers of ten off, so any etching, onset or end of growth there is unsure. Up to 400 °C the film is etched as IrO3 in only some functionals (400 °C in rev-vdW-DF2; 50 to 400 °C in RPBE), so that may be their error. At 50 °C that gas's vapour pressure is about 1e-21 Pa in rev-vdW-DF2, 1e-30 Pa in r²SCAN+rVV10, 1e-22 Pa in optB88-vdW and 1e2 Pa in RPBE.", "rev-vdW-DF2": 448.0, "optB88-vdW": 498.0}, {"member": "Ir(C2H4)2Cp", "note": "None up to 923 K in RPBE. With shared crowding, none. At 325 °C rev-vdW-DF2 favours solid C after Ir(C2H4)2Cp, by 0.78 eV an atom; and IrO2 after O2, by 0.40 eV an atom. The model keeps such atoms on top, for another dose to remove, so a real film may be less pure, or that solid. The precursor's carbon has no sink in the model's main runs, so any that stays shuts the face, and limits the growth by assumption. A lack of deposition by the precursor alone, or a window's upper end, is therefore no sign that it's stable. In the other limit, if its carbon can also become graphite with no barrier, which may be too easy, the precursor alone first goes on depositing at 400 °C in rev-vdW-DF2. Only bare C atoms and chains become graphite, so any other fragments can jam the face, and delay that by over 100 K. IrO2 or IrO3 leaves as fast as its vapour pressure in the model allows at 325 to 650 °C in rev-vdW-DF2; 500 to 650 °C in r²SCAN+rVV10; 325 to 650 °C in optB88-vdW. That rate is an upper bound, and the pressure can be several powers of ten off, so any etching, onset or end of growth there is unsure. Up to 400 °C the film is etched as IrO3 in only some functionals (400 °C in rev-vdW-DF2; 50 to 400 °C in RPBE), so that may be their error. At 50 °C that gas's vapour pressure is about 1e-21 Pa in rev-vdW-DF2, 1e-30 Pa in r²SCAN+rVV10, 1e-22 Pa in optB88-vdW and 1e2 Pa in RPBE.", "r²SCAN+rVV10": 573.0, "optB88-vdW": 498.0}, {"member": "Ir(CH2CHCH2)(CO)3", "note": "None up to 923 K in RPBE. How much of it would form wasn't calculated. The model keeps such atoms on top, for another dose to remove, so a real film may be less pure, or that solid. The precursor's carbon has no sink in the model's main runs, so any that stays shuts the face, and limits the growth by assumption. A lack of deposition by the precursor alone, or a window's upper end, is therefore no sign that it's stable. In the other limit, if its carbon can also become graphite with no barrier, which may be too easy, the precursor alone first goes on depositing at 75 °C in rev-vdW-DF2. Only bare C atoms and chains become graphite, so any other fragments can jam the face, and delay that by over 100 K. IrO2 or IrO3 leaves as fast as its vapour pressure in the model allows at 325 to 650 °C in rev-vdW-DF2; 500 to 650 °C in r²SCAN+rVV10; 325 to 650 °C in optB88-vdW. That rate is an upper bound, and the pressure can be several powers of ten off, so any etching, onset or end of growth there is unsure. Only thresholds tell the two apart, so it may still rise in step with the dose. Such swings need the model's uniform layer, and may not be real. Up to 400 °C the film is etched as IrO3 in only some functionals (50 to 400 °C in RPBE), so that may be their error. At 50 °C that gas's vapour pressure is about 1e-21 Pa in rev-vdW-DF2, 1e-30 Pa in r²SCAN+rVV10, 1e-22 Pa in optB88-vdW and 1e2 Pa in RPBE."}, {"member": "Ir(CH2CHCH2)3", "note": "None up to 923 K in RPBE. With shared crowding, none. The cycles already deposit from 348 K in rev-vdW-DF2 (solid C), 398 K in r²SCAN+rVV10 (solid C) and 348 K in optB88-vdW (solid IrO2), and only the favouring of that solid keeps this from counting. How much of it would form wasn't calculated. At 250 °C rev-vdW-DF2 favours solid C after Ir(CH2CHCH2)3, by 1.05 eV an atom; and IrO2 after O2, by 0.46 eV an atom. The model keeps such atoms on top, for another dose to remove, so a real film may be less pure, or that solid. As the precursor lands, a ligand already lets go of much of its hold on the metal, so its binding includes that, and its first barriers aren't those of the whole molecule. Whether a search finds such a form is partly chance, and can make similar precursors' binding differ by over 2 eV. The precursor's carbon has no sink in the model's main runs, so any that stays shuts the face, and limits the growth by assumption. A lack of deposition by the precursor alone, or a window's upper end, is therefore no sign that it's stable. In the other limit, if its carbon can also become graphite with no barrier, which may be too easy, the precursor alone first goes on depositing at 200 °C in rev-vdW-DF2. Only bare C atoms and chains become graphite, so any other fragments can jam the face, and delay that by over 100 K. IrO2 or IrO3 leaves as fast as its vapour pressure in the model allows at 325 to 650 °C in rev-vdW-DF2; 500 to 650 °C in r²SCAN+rVV10; 325 to 650 °C in optB88-vdW. That rate is an upper bound, and the pressure can be several powers of ten off, so any etching, onset or end of growth there is unsure. Such swings need the model's uniform layer, and may not be real. Up to 400 °C the film is etched as IrO3 in only some functionals (375 to 400 °C in rev-vdW-DF2; 400 °C in optB88-vdW; 50 to 400 °C in RPBE), so that may be their error. At 50 °C that gas's vapour pressure is about 1e-21 Pa in rev-vdW-DF2, 1e-30 Pa in r²SCAN+rVV10, 1e-22 Pa in optB88-vdW and 1e2 Pa in RPBE.", "rev-vdW-DF2": 423.0, "optB88-vdW": 448.0}, {"member": "Ir(CH2CHCHCH2)Cp", "note": "None up to 923 K in RPBE. With shared crowding, none. How much of it would form wasn't calculated. At 300 °C rev-vdW-DF2 favours solid C after Ir(CH2CHCHCH2)Cp, by 0.95 eV an atom; and IrO2 after O2, by 0.42 eV an atom. The model keeps such atoms on top, for another dose to remove, so a real film may be less pure, or that solid. The precursor's carbon has no sink in the model's main runs, so any that stays shuts the face, and limits the growth by assumption. A lack of deposition by the precursor alone, or a window's upper end, is therefore no sign that it's stable. In the other limit, if its carbon can also become graphite with no barrier, which may be too easy, the precursor alone first goes on depositing at 475 °C in rev-vdW-DF2. Only bare C atoms and chains become graphite, so any other fragments can jam the face, and delay that by over 100 K. IrO2 or IrO3 leaves as fast as its vapour pressure in the model allows at 325 to 650 °C in rev-vdW-DF2; 500 to 650 °C in r²SCAN+rVV10; 325 to 650 °C in optB88-vdW. That rate is an upper bound, and the pressure can be several powers of ten off, so any etching, onset or end of growth there is unsure. Up to 400 °C the film is etched as IrO3 in only some functionals (400 °C in rev-vdW-DF2; 400 °C in optB88-vdW; 50 to 400 °C in RPBE), so that may be their error. At 50 °C that gas's vapour pressure is about 1e-21 Pa in rev-vdW-DF2, 1e-30 Pa in r²SCAN+rVV10, 1e-22 Pa in optB88-vdW and 1e2 Pa in RPBE.", "rev-vdW-DF2": 498.0, "r²SCAN+rVV10": 573.0}, {"member": "Ir(EtCp)(CO)2", "note": "None up to 923 K in optB88-vdW and RPBE. With shared crowding, none. How much of it would form wasn't calculated. At 375 °C rev-vdW-DF2 favours solid C after Ir(EtCp)(CO)2, by 1.01 eV an atom; and IrO2 after O2, by 0.36 eV an atom. The model keeps such atoms on top, for another dose to remove, so a real film may be less pure, or that solid. At 300 °C in rev-vdW-DF2; 600 °C in r²SCAN+rVV10 the deposit rises in step with the precursor's dose, though the precursor alone deposits almost nothing. That run has only the shared steps, and may crowd the precursor's own O, N or Si differently, so either result may be false. As the precursor lands, a ligand already lets go of much of its hold on the metal, so its binding includes that, and its first barriers aren't those of the whole molecule. Whether a search finds such a form is partly chance, and can make similar precursors' binding differ by over 2 eV. The precursor's carbon has no sink in the model's main runs, so any that stays shuts the face, and limits the growth by assumption. A lack of deposition by the precursor alone, or a window's upper end, is therefore no sign that it's stable. Only bare C atoms and chains become graphite, so any other fragments can jam the face, and delay that by over 100 K. IrO2 or IrO3 leaves as fast as its vapour pressure in the model allows at 325 to 650 °C in rev-vdW-DF2; 500 to 650 °C in r²SCAN+rVV10; 350 to 650 °C in optB88-vdW. That rate is an upper bound, and the pressure can be several powers of ten off, so any etching, onset or end of growth there is unsure. Growth counts as self-limited at 350 to 425 °C in r²SCAN+rVV10, but may not be saturated, since at up to 100 K less the deposit rises steeply with a longer dose. Up to 400 °C the film is etched as IrO3 in only some functionals (50 to 400 °C in RPBE), so that may be their error. At 50 °C that gas's vapour pressure is about 1e-21 Pa in rev-vdW-DF2, 1e-30 Pa in r²SCAN+rVV10, 1e-22 Pa in optB88-vdW and 1e2 Pa in RPBE.", "rev-vdW-DF2": 598.0, "r²SCAN+rVV10": 598.0}, {"member": "Ir(EtCp)(chd)", "note": "None up to 923 K in RPBE. With shared crowding, none. How much of it would form wasn't calculated. At 325 °C rev-vdW-DF2 favours solid C after Ir(EtCp)(chd), by 0.65 eV an atom; and IrO2 after O2, by 0.40 eV an atom. The model keeps such atoms on top, for another dose to remove, so a real film may be less pure, or that solid. The precursor's carbon has no sink in the model's main runs, so any that stays shuts the face, and limits the growth by assumption. A lack of deposition by the precursor alone, or a window's upper end, is therefore no sign that it's stable. In the other limit, if its carbon can also become graphite with no barrier, which may be too easy, the precursor alone first goes on depositing at 350 °C in rev-vdW-DF2. Only bare C atoms and chains become graphite, so any other fragments can jam the face, and delay that by over 100 K. IrO2 or IrO3 leaves as fast as its vapour pressure in the model allows at 325 to 650 °C in rev-vdW-DF2; 500 to 650 °C in r²SCAN+rVV10; 325 to 650 °C in optB88-vdW. That rate is an upper bound, and the pressure can be several powers of ten off, so any etching, onset or end of growth there is unsure. Up to 400 °C the film is etched as IrO3 in only some functionals (375 to 400 °C in rev-vdW-DF2; 400 °C in optB88-vdW; 50 to 400 °C in RPBE), so that may be their error. At 50 °C that gas's vapour pressure is about 1e-21 Pa in rev-vdW-DF2, 1e-30 Pa in r²SCAN+rVV10, 1e-22 Pa in optB88-vdW and 1e2 Pa in RPBE.", "r²SCAN+rVV10": 598.0, "optB88-vdW": 573.0}, {"member": "Ir(EtCp)(cod)", "note": "None up to 923 K in RPBE. With shared crowding, none. At 325 °C, in most or all of the last cycles, rev-vdW-DF2 favours solid C after Ir(EtCp)(cod), by 0.66 eV an atom; and IrO2 after O2, by 0.38 eV an atom. The model keeps such atoms on top, for another dose to remove, so a real film may be less pure, or that solid. The precursor's carbon has no sink in the model's main runs, so any that stays shuts the face, and limits the growth by assumption. A lack of deposition by the precursor alone, or a window's upper end, is therefore no sign that it's stable. In the other limit, if its carbon can also become graphite with no barrier, which may be too easy, the precursor alone first goes on depositing at 350 °C in rev-vdW-DF2. Only bare C atoms and chains become graphite, so any other fragments can jam the face, and delay that by over 100 K. IrO2 or IrO3 leaves as fast as its vapour pressure in the model allows at 325 to 650 °C in rev-vdW-DF2; 500 to 650 °C in r²SCAN+rVV10; 350 to 650 °C in optB88-vdW. That rate is an upper bound, and the pressure can be several powers of ten off, so any etching, onset or end of growth there is unsure. At 300 to 325 °C in rev-vdW-DF2 the cycles don't settle, but swing, and their mean is given. Such swings need the model's uniform layer, and may not be real. Up to 400 °C the film is etched as IrO3 in only some functionals (375 to 400 °C in rev-vdW-DF2; 400 °C in optB88-vdW; 50 to 400 °C in RPBE), so that may be their error. At 50 °C that gas's vapour pressure is about 1e-21 Pa in rev-vdW-DF2, 1e-30 Pa in r²SCAN+rVV10, 1e-22 Pa in optB88-vdW and 1e2 Pa in RPBE.", "rev-vdW-DF2": 573.0, "r²SCAN+rVV10": 623.0, "optB88-vdW": 573.0}, {"member": "Ir(Me-amd)(CO)2", "note": "None up to 923 K in RPBE. With shared crowding, none. The cycles already deposit from 423 K in rev-vdW-DF2 (solid C), 423 K in r²SCAN+rVV10 (solid C) and 348 K in optB88-vdW (solid IrO2), and only the favouring of that solid keeps this from counting. How much of it would form wasn't calculated. At 275 °C rev-vdW-DF2 favours solid C after Ir(Me-amd)(CO)2, by 0.91 eV an atom; and IrO2 after O2, by 0.44 eV an atom. The model keeps such atoms on top, for another dose to remove, so a real film may be less pure, or that solid. The precursor's carbon has no sink in the model's main runs, so any that stays shuts the face, and limits the growth by assumption. A lack of deposition by the precursor alone, or a window's upper end, is therefore no sign that it's stable. Only bare C atoms and chains become graphite, so any other fragments can jam the face, and delay that by over 100 K. IrO2 or IrO3 leaves as fast as its vapour pressure in the model allows at 325 to 650 °C in rev-vdW-DF2; 500 to 650 °C in r²SCAN+rVV10; 325 to 650 °C in optB88-vdW. That rate is an upper bound, and the pressure can be several powers of ten off, so any etching, onset or end of growth there is unsure. Growth counts as self-limited at 300 °C in rev-vdW-DF2, but may not be saturated, since at up to 100 K less the deposit rises steeply with a longer dose. Up to 400 °C the film is etched as IrO3 in only some functionals (50 to 400 °C in RPBE), so that may be their error. At 50 °C that gas's vapour pressure is about 1e-21 Pa in rev-vdW-DF2, 1e-30 Pa in r²SCAN+rVV10, 1e-22 Pa in optB88-vdW and 1e2 Pa in RPBE.", "rev-vdW-DF2": 498.0, "r²SCAN+rVV10": 448.0, "optB88-vdW": 523.0}, {"member": "Ir(MeCp)(chd)", "note": "None up to 923 K in RPBE. With shared crowding, none. The cycles already deposit from 398 K in rev-vdW-DF2 (solid C), 398 K in r²SCAN+rVV10 (solid C) and 373 K in optB88-vdW (solid C), and only the favouring of that solid keeps this from counting. How much of it would form wasn't calculated. At 275 °C rev-vdW-DF2 favours solid C after Ir(MeCp)(chd), by 0.64 eV an atom; and IrO2 after O2, by 0.44 eV an atom. The model keeps such atoms on top, for another dose to remove, so a real film may be less pure, or that solid. The precursor's carbon has no sink in the model's main runs, so any that stays shuts the face, and limits the growth by assumption. A lack of deposition by the precursor alone, or a window's upper end, is therefore no sign that it's stable. In the other limit, if its carbon can also become graphite with no barrier, which may be too easy, the precursor alone first goes on depositing at 425 °C in rev-vdW-DF2. Only bare C atoms and chains become graphite, so any other fragments can jam the face, and delay that by over 100 K. IrO2 or IrO3 leaves as fast as its vapour pressure in the model allows at 325 to 650 °C in rev-vdW-DF2; 500 to 650 °C in r²SCAN+rVV10; 325 to 650 °C in optB88-vdW. That rate is an upper bound, and the pressure can be several powers of ten off, so any etching, onset or end of growth there is unsure. Up to 400 °C the film is etched as IrO3 in only some functionals (400 °C in rev-vdW-DF2; 50 to 400 °C in RPBE), so that may be their error. At 50 °C that gas's vapour pressure is about 1e-21 Pa in rev-vdW-DF2, 1e-30 Pa in r²SCAN+rVV10, 1e-22 Pa in optB88-vdW and 1e2 Pa in RPBE."}, {"member": "Ir(MeCp)(cod)", "note": "None up to 923 K in RPBE. With shared crowding, none. The cycles already deposit from 573 K in r²SCAN+rVV10 (solid C), and only the favouring of that solid keeps this from counting. How much of it would form wasn't calculated. At 325 °C rev-vdW-DF2 favours solid C after Ir(MeCp)(cod), by 0.84 eV an atom; and IrO2 after O2, by 0.40 eV an atom. The model keeps such atoms on top, for another dose to remove, so a real film may be less pure, or that solid. The precursor's carbon has no sink in the model's main runs, so any that stays shuts the face, and limits the growth by assumption. A lack of deposition by the precursor alone, or a window's upper end, is therefore no sign that it's stable. In the other limit, if its carbon can also become graphite with no barrier, which may be too easy, the precursor alone first goes on depositing at 400 °C in rev-vdW-DF2. Only bare C atoms and chains become graphite, so any other fragments can jam the face, and delay that by over 100 K. IrO2 or IrO3 leaves as fast as its vapour pressure in the model allows at 325 to 650 °C in rev-vdW-DF2; 500 to 650 °C in r²SCAN+rVV10; 325 to 650 °C in optB88-vdW. That rate is an upper bound, and the pressure can be several powers of ten off, so any etching, onset or end of growth there is unsure. Up to 400 °C the film is etched as IrO3 in only some functionals (375 to 400 °C in rev-vdW-DF2; 400 °C in optB88-vdW; 50 to 400 °C in RPBE), so that may be their error. At 50 °C that gas's vapour pressure is about 1e-21 Pa in rev-vdW-DF2, 1e-30 Pa in r²SCAN+rVV10, 1e-22 Pa in optB88-vdW and 1e2 Pa in RPBE.", "rev-vdW-DF2": 573.0, "r²SCAN+rVV10": 598.0, "optB88-vdW": 573.0}, {"member": "Ir(acac)(CO)2", "note": "None up to 923 K in RPBE. With shared crowding, none. The cycles already deposit from 423 K in rev-vdW-DF2 (solid C), 398 K in r²SCAN+rVV10 (solid C) and 448 K in optB88-vdW (solid C), and only the favouring of that solid keeps this from counting. How much of it would form wasn't calculated. At 250 °C rev-vdW-DF2 favours solid C after Ir(acac)(CO)2, by 1.08 eV an atom; and IrO2 after O2, by 0.46 eV an atom. The model keeps such atoms on top, for another dose to remove, so a real film may be less pure, or that solid. The precursor's carbon has no sink in the model's main runs, so any that stays shuts the face, and limits the growth by assumption. A lack of deposition by the precursor alone, or a window's upper end, is therefore no sign that it's stable. Only bare C atoms and chains become graphite, so any other fragments can jam the face, and delay that by over 100 K. IrO2 or IrO3 leaves as fast as its vapour pressure in the model allows at 325 to 650 °C in rev-vdW-DF2; 500 to 650 °C in r²SCAN+rVV10; 325 to 650 °C in optB88-vdW. That rate is an upper bound, and the pressure can be several powers of ten off, so any etching, onset or end of growth there is unsure. Up to 400 °C the film is etched as IrO3 in only some functionals (50 to 400 °C in RPBE), so that may be their error. At 50 °C that gas's vapour pressure is about 1e-21 Pa in rev-vdW-DF2, 1e-30 Pa in r²SCAN+rVV10, 1e-22 Pa in optB88-vdW and 1e2 Pa in RPBE.", "rev-vdW-DF2": 448.0, "optB88-vdW": 498.0}, {"member": "Ir(acac)3", "note": "None up to 923 K in RPBE. With shared crowding, none. The cycles already deposit from 423 K in rev-vdW-DF2 (solid C), 398 K in r²SCAN+rVV10 (solid C) and 448 K in optB88-vdW (solid C), and only the favouring of that solid keeps this from counting. How much of it would form wasn't calculated. At 250 °C rev-vdW-DF2 favours solid C after Ir(acac)3, by 0.85 eV an atom; and IrO2 after O2, by 0.46 eV an atom. The model keeps such atoms on top, for another dose to remove, so a real film may be less pure, or that solid. The precursor's carbon has no sink in the model's main runs, so any that stays shuts the face, and limits the growth by assumption. A lack of deposition by the precursor alone, or a window's upper end, is therefore no sign that it's stable. Only bare C atoms and chains become graphite, so any other fragments can jam the face, and delay that by over 100 K. IrO2 or IrO3 leaves as fast as its vapour pressure in the model allows at 325 to 650 °C in rev-vdW-DF2; 500 to 650 °C in r²SCAN+rVV10; 325 to 650 °C in optB88-vdW. That rate is an upper bound, and the pressure can be several powers of ten off, so any etching, onset or end of growth there is unsure. Up to 400 °C the film is etched as IrO3 in only some functionals (375 to 400 °C in rev-vdW-DF2; 400 °C in optB88-vdW; 50 to 400 °C in RPBE), so that may be their error. At 50 °C that gas's vapour pressure is about 1e-21 Pa in rev-vdW-DF2, 1e-30 Pa in r²SCAN+rVV10, 1e-22 Pa in optB88-vdW and 1e2 Pa in RPBE.", "rev-vdW-DF2": 448.0, "optB88-vdW": 498.0}, {"member": "Ir(cod)Cp", "note": "None up to 923 K in RPBE. With shared crowding, none. At 325 °C rev-vdW-DF2 favours solid C after Ir(cod)Cp, by 0.86 eV an atom; and IrO2 after O2, by 0.39 eV an atom; and C after NH3, by 0.09 eV an atom. The model keeps such atoms on top, for another dose to remove, so a real film may be less pure, or that solid. The precursor's carbon has no sink in the model's main runs, so any that stays shuts the face, and limits the growth by assumption. A lack of deposition by the precursor alone, or a window's upper end, is therefore no sign that it's stable. In the other limit, if its carbon can also become graphite with no barrier, which may be too easy, the precursor alone first goes on depositing at 450 °C in rev-vdW-DF2. Only bare C atoms and chains become graphite, so any other fragments can jam the face, and delay that by over 100 K. IrO2 or IrO3 leaves as fast as its vapour pressure in the model allows at 325 to 650 °C in rev-vdW-DF2; 500 to 650 °C in r²SCAN+rVV10; 350 to 650 °C in optB88-vdW. That rate is an upper bound, and the pressure can be several powers of ten off, so any etching, onset or end of growth there is unsure. Up to 400 °C the film is etched as IrO3 in only some functionals (375 to 400 °C in rev-vdW-DF2; 400 °C in optB88-vdW; 50 to 400 °C in RPBE), so that may be their error. At 50 °C that gas's vapour pressure is about 1e-21 Pa in rev-vdW-DF2, 1e-30 Pa in r²SCAN+rVV10, 1e-22 Pa in optB88-vdW and 1e2 Pa in RPBE.", "rev-vdW-DF2": 573.0, "r²SCAN+rVV10": 598.0, "optB88-vdW": 573.0}, {"member": "Ir(hfac)(CO)2", "note": "None up to 923 K in RPBE. With shared crowding, 598 K. How much of it would form wasn't calculated. At 325 °C rev-vdW-DF2 favours solid C after Ir(hfac)(CO)2, by 0.79 eV an atom; and IrO2 after O2, by 0.40 eV an atom. The model keeps such atoms on top, for another dose to remove, so a real film may be less pure, or that solid. The precursor's carbon has no sink in the model's main runs, so any that stays shuts the face, and limits the growth by assumption. A lack of deposition by the precursor alone, or a window's upper end, is therefore no sign that it's stable. In the other limit, if its carbon can also become graphite with no barrier, which may be too easy, the precursor alone still stops up to 650 °C in rev-vdW-DF2. Other residues, or fragments that don't reach bare C, can still shut the face, so that is no sign of stability either. IrO2 or IrO3 leaves as fast as its vapour pressure in the model allows at 325 to 650 °C in rev-vdW-DF2; 500 to 650 °C in r²SCAN+rVV10; 325 to 650 °C in optB88-vdW. That rate is an upper bound, and the pressure can be several powers of ten off, so any etching, onset or end of growth there is unsure. At 250 to 325 °C in r²SCAN+rVV10; 250 °C in optB88-vdW the cycles don't settle, but swing, and their mean is given. Such swings need the model's uniform layer, and may not be real. Up to 400 °C the film is etched as IrO3 in only some functionals (400 °C in rev-vdW-DF2; 50 to 400 °C in RPBE), so that may be their error. At 50 °C that gas's vapour pressure is about 1e-21 Pa in rev-vdW-DF2, 1e-30 Pa in r²SCAN+rVV10, 1e-22 Pa in optB88-vdW and 1e2 Pa in RPBE.", "rev-vdW-DF2": 523.0}, {"member": "IrCl(CO)3", "note": "None up to 923 K in RPBE. With shared crowding, 448 K. At 200 °C rev-vdW-DF2 favours solid IrO2 after O2, by 0.38 eV an atom. The model keeps such atoms on top, for another dose to remove, so a real film may be less pure, or that solid. The precursor's carbon has no sink in the model's main runs, so any that stays shuts the face, and limits the growth by assumption. A lack of deposition by the precursor alone, or a window's upper end, is therefore no sign that it's stable. In the other limit, if its carbon can also become graphite with no barrier, which may be too easy, the precursor alone first goes on depositing at 200 °C in rev-vdW-DF2. Only bare C atoms and chains become graphite, so any other fragments can jam the face, and delay that by over 100 K. IrCl3 (which is assumed to be as volatile as IrI3) or IrO2 or IrO3 leaves as fast as its vapour pressure in the model allows at 325 to 650 °C in rev-vdW-DF2; 500 to 650 °C in r²SCAN+rVV10; 325 to 650 °C in optB88-vdW. That rate is an upper bound, and the pressure can be several powers of ten off, so any etching, onset or end of growth there is unsure.", "rev-vdW-DF2": 423.0, "r²SCAN+rVV10": 498.0, "optB88-vdW": 398.0}, {"member": "IrCl3", "note": "None up to 923 K in RPBE. With shared crowding, 523 K. The cycles already deposit from 498 K in rev-vdW-DF2 (solid IrO2) and 498 K in optB88-vdW (solid IrO2), and only the favouring of that solid keeps this from counting. How much of it would form wasn't calculated. IrO2 or IrO3 leaves as fast as its vapour pressure in the model allows at 325 to 650 °C in rev-vdW-DF2; 500 to 650 °C in r²SCAN+rVV10; 325 to 650 °C in optB88-vdW. That rate is an upper bound, and the pressure can be several powers of ten off, so any etching, onset or end of growth there is unsure. In rev-vdW-DF2, if it is as volatile as IrI3, IrCl3's dose is over 10,000 times its vapour pressure at 50 to 600 °C, so it would probably just condense there. The model doesn't let it, so any growth there may be false. Up to 400 °C the film is etched as IrO3 in only some functionals (100 to 400 °C in RPBE), so that may be their error. At 100 °C that gas's vapour pressure is about 1e-16 Pa in rev-vdW-DF2, 1e-25 Pa in r²SCAN+rVV10, 1e-17 Pa in optB88-vdW and 1e3 Pa in RPBE.", "rev-vdW-DF2": 573.0, "r²SCAN+rVV10": 498.0}, {"member": "IrCp(CO)2", "note": "None up to 923 K in RPBE. With shared crowding, none. At 300 °C rev-vdW-DF2 favours solid C after IrCp(CO)2, by 1.24 eV an atom; and IrO2 after O2, by 0.42 eV an atom. The model keeps such atoms on top, for another dose to remove, so a real film may be less pure, or that solid. As the precursor lands, a ligand already lets go of much of its hold on the metal, so its binding includes that, and its first barriers aren't those of the whole molecule. Whether a search finds such a form is partly chance, and can make similar precursors' binding differ by over 2 eV. The precursor's carbon has no sink in the model's main runs, so any that stays shuts the face, and limits the growth by assumption. A lack of deposition by the precursor alone, or a window's upper end, is therefore no sign that it's stable. In the other limit, if its carbon can also become graphite with no barrier, which may be too easy, the precursor alone first goes on depositing at 450 °C in rev-vdW-DF2. Only bare C atoms and chains become graphite, so any other fragments can jam the face, and delay that by over 100 K. IrO2 or IrO3 leaves as fast as its vapour pressure in the model allows at 325 to 650 °C in rev-vdW-DF2; 500 to 650 °C in r²SCAN+rVV10; 325 to 650 °C in optB88-vdW. That rate is an upper bound, and the pressure can be several powers of ten off, so any etching, onset or end of growth there is unsure. Up to 400 °C the film is etched as IrO3 in only some functionals (400 °C in rev-vdW-DF2; 50 to 400 °C in RPBE), so that may be their error. At 50 °C that gas's vapour pressure is about 1e-21 Pa in rev-vdW-DF2, 1e-30 Pa in r²SCAN+rVV10, 1e-22 Pa in optB88-vdW and 1e2 Pa in RPBE.", "rev-vdW-DF2": 498.0, "r²SCAN+rVV10": 498.0, "optB88-vdW": 523.0}, {"member": "IrH(CO)4", "note": "Perhaps lower in rev-vdW-DF2, r²SCAN+rVV10 and optB88-vdW. At 75 °C rev-vdW-DF2 favours solid IrO2 after O2, by 0.43 eV an atom; and IrO2 after NH3, by 0.43 eV an atom. The model keeps such atoms on top, for another dose to remove, so a real film may be less pure, or that solid. The precursor's carbon has no sink in the model's main runs, so any that stays shuts the face, and limits the growth by assumption. A lack of deposition by the precursor alone, or a window's upper end, is therefore no sign that it's stable. In the other limit, if its carbon can also become graphite with no barrier, which may be too easy, the precursor alone first goes on depositing at 75 °C in rev-vdW-DF2. Only bare C atoms and chains become graphite, so any other fragments can jam the face, and delay that by over 100 K. IrO2 or IrO3 leaves as fast as its vapour pressure in the model allows at 325 to 650 °C in rev-vdW-DF2; 500 to 650 °C in r²SCAN+rVV10; 325 to 650 °C in optB88-vdW. That rate is an upper bound, and the pressure can be several powers of ten off, so any etching, onset or end of growth there is unsure. At 50 °C that gas's vapour pressure is about 1e-21 Pa in rev-vdW-DF2, 1e-30 Pa in r²SCAN+rVV10, 1e-22 Pa in optB88-vdW and 1e2 Pa in RPBE.", "RPBE": 448.0}, {"member": "IrH(PF3)4", "note": "None up to 923 K in RPBE. Perhaps lower in rev-vdW-DF2, r²SCAN+rVV10 and optB88-vdW. With shared crowding, none. At 125 °C rev-vdW-DF2 favours solid IrO2 after O2, by 0.45 eV an atom; and IrO2 after NH3, by 0.44 eV an atom. The model keeps such atoms on top, for another dose to remove, so a real film may be less pure, or that solid. IrO2 or IrO3 leaves as fast as its vapour pressure in the model allows at 325 to 650 °C in rev-vdW-DF2; 500 to 650 °C in r²SCAN+rVV10; 325 to 650 °C in optB88-vdW. That rate is an upper bound, and the pressure can be several powers of ten off, so any etching, onset or end of growth there is unsure. Up to 400 °C the film is etched as IrO3 in only some functionals (350 to 400 °C in rev-vdW-DF2; 375 to 400 °C in optB88-vdW; 50 to 400 °C in RPBE), so that may be their error. At 50 °C that gas's vapour pressure is about 1e-21 Pa in rev-vdW-DF2, 1e-30 Pa in r²SCAN+rVV10, 1e-22 Pa in optB88-vdW and 1e2 Pa in RPBE."}]}, {"quantity": "the lowest temperature at which the precursor by itself goes on depositing its metal, or a carbide, nitride, oxide or phosphide of it, in K", "methods_and_checks": ["Our own mean-field simulations of thermal ALD on one face of the film, every 25 °C from 50 to 650 °C, with rate constants from plane-wave DFT: rev-vdW-DF2's structures and vibrations, and each functional's single points. Doses are 10 Pa of the precursor for 2 s and 100 Pa of each co-reactant for 10 s. optB88-vdW is close kin to rev-vdW-DF2, and RPBE has no dispersion, which can give a molecule a false barrier to landing. The model has only the film's own surface and buries free carbon only where a quantity says so, so it can miss the decomposition that ends a real window. It assumes that by-products never return, so that an uphill cycle can run, that a dose of Si or B limits itself, and that just one layer of a compound film can react in a cycle, and mixes freely. It also assumes that H and a co-reactant's own species don't crowd the precursor's, though in DFT's layers they do. Many windows rest on that, so a note gives rev-vdW-DF2's value with shared crowding where it differs. Each cycle has its own list of steps, whose choice can change a carbon-bearing precursor's growth hundreds of times, and decide whether there is any. A full layer can jam, since a step's products need their whole size in it, which can give a false lack of growth. Growth can be very sensitive to those sizes: making one residue 7% smaller cut one cycle's a hundredfold, and giving fragments that differ only in H their own sizes, in place of one, moved some onsets by over 200 K, in several functionals alike. Growth counts as the film's where it's near its composition, the precursor doesn't go on depositing with its residues, and no one foreign solid stays favoured, with over one atom a nm² of its foreign elements on the face, through all the doses (in unlimited growth, the precursor's) of the last cycle, or of most of the last ones where they swing. One usually is after some dose, so a real film may be impure. Growth doesn't count as self-limited where a longer dose of the precursor, or of a co-reactant with Al or Zn, was found to raise the deposit steeply, to several layers. All four functionals put every checked deposition from a halide, a carbonyl or RuO4 too far uphill, by about half of its enthalpy's mean size, so a lack of growth, or etching, may be false even where they agree. This model missed our pass mark against published processes (70% of each outcome right, and temperatures within 50 K, better than guessing their median and 75% in order). So did an earlier version, whose cases guided its changes. It ran at its own doses, on flat faces, and is fitted to no case, but wasn't built blind to any. Growth counted, self-limited or not, at any temperature that the paper tried, unless one foreign solid stayed favoured. The figures are rev-vdW-DF2's. Its new cases are too few for a pass. Of 6 processes that grew the metal, it grew it in 3, but all of those are just old cases with one more dose. In 6 that grew an oxide or a nitride, it grew no metal, but nothing else either. For 7 precursors, its temperatures of decomposition were a mean 219 K from the published ones (42% of the absolute temperature; +162 K with its sign), or 120 K (23%; +40 K) if their carbon can become graphite, against 85 K for guessing their median. Many of the published ones are only upper bounds, and one is disputed. On the old cases, which are no test of the changes, it grew the metal in 19 of the 24 that did (RPBE in 4, and rev-vdW-DF2 in 2 if every adsorbate crowds every other), and wrongly in 3 of the 11 that didn't. It was off by 78 K (16%; +58 K) in 18 lowest reported temperatures of growth, against 47 K for guessing, and by 267 K (50%; +255 K) in 8 of decomposition, or 126 K (24%; +37 K) with graphite, against 86 K. Temperatures outside 50 to 650 °C count as those ends, and without graphite 9 of the 15 precursors didn't decompose below 650 °C. Most of the processes that grew the metal burn the ligands of Ru, Rh or Ir, and none confirms the model's growth from a chloride, or of a silicide or an aluminide. The model also missed our pass mark on published processes for Co, Cu, Ni, Pt, W and four nitrides, with no silicide or aluminide among them. They were listed beforehand, but the model was then changed after runs on closely related cycles, and a few weren't calculated. In rev-vdW-DF2 it grew the metal in 13 of 15 that did (7 if every adsorbate crowds every other, and 4 in RPBE), though two of those were only a Cu precursor's own decomposition. The count stayed at 13 until more of nitrogen's steps were added, which made it 14, but that came after these results had been seen, so the gain is no test. It grew the metal in just 2 of 12 more that had been set aside as poorer tests. It grew a conducting nitride in 2 of 10 that did, and only from 450 °C. Of 28 that gave an oxide, another nitride or nothing, it wrongly grew the conductor in 11 (4 with that crowding), and nothing in 14. With O₂ or O₃ as the only co-reactant, all 12 processes of Co, Cu, Ni and W really gave oxides, but it gave the metal in 7. It was off by a mean 122 K (23% of the absolute temperature; +89 K with its sign) in 11 lowest reported temperatures of growth, most of all on the nitrides, against 79 K for guessing their median. In 11 temperatures of decomposition, many only bounds and none on Cu or Ni, it was off by 264 K (51%; +264 K), or 135 K (26%; +84 K) with graphite, against 66 K. Those figures count as 650 °C the 2 that didn't grow below that, and the 7 that didn't decompose (1 with graphite)."], "members": [{"member": "Ir(C2H4)2(acac)", "note": "No temperature can be given in RPBE. The precursor's carbon has no sink in the model's main runs, so any that stays shuts the face, and limits the growth by assumption. A lack of deposition by the precursor alone, or a window's upper end, is therefore no sign that it's stable. Only bare C atoms and chains become graphite, so any other fragments can jam the face, and delay that by over 100 K.", "rev-vdW-DF2": 623.0, "r²SCAN+rVV10": 648.0, "optB88-vdW": 598.0}, {"member": "Ir(C2H4)2Cp", "note": "No temperature can be given in rev-vdW-DF2, r²SCAN+rVV10, optB88-vdW and RPBE. The precursor's carbon has no sink in the model's main runs, so any that stays shuts the face, and limits the growth by assumption. A lack of deposition by the precursor alone, or a window's upper end, is therefore no sign that it's stable. In the other limit, if its carbon can also become graphite with no barrier, which may be too easy, the precursor alone first goes on depositing at 400 °C in rev-vdW-DF2. Only bare C atoms and chains become graphite, so any other fragments can jam the face, and delay that by over 100 K."}, {"member": "Ir(CH2CHCH2)(CO)3", "note": "With shared crowding, 373 K. The precursor's carbon has no sink in the model's main runs, so any that stays shuts the face, and limits the growth by assumption. A lack of deposition by the precursor alone, or a window's upper end, is therefore no sign that it's stable. In the other limit, if its carbon can also become graphite with no barrier, which may be too easy, the precursor alone first goes on depositing at 75 °C in rev-vdW-DF2. Only bare C atoms and chains become graphite, so any other fragments can jam the face, and delay that by over 100 K.", "rev-vdW-DF2": 348.0, "r²SCAN+rVV10": 373.0, "optB88-vdW": 348.0}, {"member": "Ir(CH2CHCH2)3", "note": "No temperature can be given in RPBE. With shared crowding, 623 K. As the precursor lands, a ligand already lets go of much of its hold on the metal, so its binding includes that, and its first barriers aren't those of the whole molecule. Whether a search finds such a form is partly chance, and can make similar precursors' binding differ by over 2 eV. The precursor's carbon has no sink in the model's main runs, so any that stays shuts the face, and limits the growth by assumption. A lack of deposition by the precursor alone, or a window's upper end, is therefore no sign that it's stable. In the other limit, if its carbon can also become graphite with no barrier, which may be too easy, the precursor alone first goes on depositing at 200 °C in rev-vdW-DF2. Only bare C atoms and chains become graphite, so any other fragments can jam the face, and delay that by over 100 K.", "rev-vdW-DF2": 673.0, "r²SCAN+rVV10": 573.0, "optB88-vdW": 648.0}, {"member": "Ir(CH2CHCHCH2)Cp", "note": "No temperature can be given in RPBE. With shared crowding, 773 K. The precursor's carbon has no sink in the model's main runs, so any that stays shuts the face, and limits the growth by assumption. A lack of deposition by the precursor alone, or a window's upper end, is therefore no sign that it's stable. In the other limit, if its carbon can also become graphite with no barrier, which may be too easy, the precursor alone first goes on depositing at 475 °C in rev-vdW-DF2. Only bare C atoms and chains become graphite, so any other fragments can jam the face, and delay that by over 100 K.", "rev-vdW-DF2": 848.0, "r²SCAN+rVV10": 873.0, "optB88-vdW": 848.0}, {"member": "Ir(EtCp)(CO)2", "note": "No temperature can be given in r²SCAN+rVV10. With shared crowding, 373 K. At 300 °C in rev-vdW-DF2; 600 °C in r²SCAN+rVV10 the deposit rises in step with the precursor's dose, though the precursor alone deposits almost nothing. That run has only the shared steps, and may crowd the precursor's own O, N or Si differently, so either result may be false. As the precursor lands, a ligand already lets go of much of its hold on the metal, so its binding includes that, and its first barriers aren't those of the whole molecule. Whether a search finds such a form is partly chance, and can make similar precursors' binding differ by over 2 eV. The precursor's carbon has no sink in the model's main runs, so any that stays shuts the face, and limits the growth by assumption. A lack of deposition by the precursor alone, or a window's upper end, is therefore no sign that it's stable. Only bare C atoms and chains become graphite, so any other fragments can jam the face, and delay that by over 100 K.", "rev-vdW-DF2": 523.0, "RPBE": 598.0}, {"member": "Ir(EtCp)(chd)", "note": "No temperature can be given in rev-vdW-DF2, r²SCAN+rVV10, optB88-vdW and RPBE. The precursor's carbon has no sink in the model's main runs, so any that stays shuts the face, and limits the growth by assumption. A lack of deposition by the precursor alone, or a window's upper end, is therefore no sign that it's stable. In the other limit, if its carbon can also become graphite with no barrier, which may be too easy, the precursor alone first goes on depositing at 350 °C in rev-vdW-DF2. Only bare C atoms and chains become graphite, so any other fragments can jam the face, and delay that by over 100 K."}, {"member": "Ir(EtCp)(cod)", "note": "No temperature can be given in rev-vdW-DF2, r²SCAN+rVV10, optB88-vdW and RPBE. The precursor's carbon has no sink in the model's main runs, so any that stays shuts the face, and limits the growth by assumption. A lack of deposition by the precursor alone, or a window's upper end, is therefore no sign that it's stable. In the other limit, if its carbon can also become graphite with no barrier, which may be too easy, the precursor alone first goes on depositing at 350 °C in rev-vdW-DF2. Only bare C atoms and chains become graphite, so any other fragments can jam the face, and delay that by over 100 K."}, {"member": "Ir(Me-amd)(CO)2", "note": "With shared crowding, 398 K. The precursor's carbon has no sink in the model's main runs, so any that stays shuts the face, and limits the growth by assumption. A lack of deposition by the precursor alone, or a window's upper end, is therefore no sign that it's stable. Only bare C atoms and chains become graphite, so any other fragments can jam the face, and delay that by over 100 K.", "rev-vdW-DF2": 523.0, "optB88-vdW": 448.0}, {"member": "Ir(MeCp)(chd)", "note": "No temperature can be given in rev-vdW-DF2, r²SCAN+rVV10, optB88-vdW and RPBE. The precursor's carbon has no sink in the model's main runs, so any that stays shuts the face, and limits the growth by assumption. A lack of deposition by the precursor alone, or a window's upper end, is therefore no sign that it's stable. In the other limit, if its carbon can also become graphite with no barrier, which may be too easy, the precursor alone first goes on depositing at 425 °C in rev-vdW-DF2. Only bare C atoms and chains become graphite, so any other fragments can jam the face, and delay that by over 100 K."}, {"member": "Ir(MeCp)(cod)", "note": "No temperature can be given in rev-vdW-DF2, r²SCAN+rVV10, optB88-vdW and RPBE. The precursor's carbon has no sink in the model's main runs, so any that stays shuts the face, and limits the growth by assumption. A lack of deposition by the precursor alone, or a window's upper end, is therefore no sign that it's stable. In the other limit, if its carbon can also become graphite with no barrier, which may be too easy, the precursor alone first goes on depositing at 400 °C in rev-vdW-DF2. Only bare C atoms and chains become graphite, so any other fragments can jam the face, and delay that by over 100 K."}, {"member": "Ir(acac)(CO)2", "note": "No temperature can be given in RPBE. The precursor's carbon has no sink in the model's main runs, so any that stays shuts the face, and limits the growth by assumption. A lack of deposition by the precursor alone, or a window's upper end, is therefore no sign that it's stable. Only bare C atoms and chains become graphite, so any other fragments can jam the face, and delay that by over 100 K.", "rev-vdW-DF2": 573.0, "r²SCAN+rVV10": 598.0, "optB88-vdW": 573.0}, {"member": "Ir(acac)3", "note": "No temperature can be given in rev-vdW-DF2, r²SCAN+rVV10, optB88-vdW and RPBE. The precursor's carbon has no sink in the model's main runs, so any that stays shuts the face, and limits the growth by assumption. A lack of deposition by the precursor alone, or a window's upper end, is therefore no sign that it's stable. Only bare C atoms and chains become graphite, so any other fragments can jam the face, and delay that by over 100 K."}, {"member": "Ir(cod)Cp", "note": "No temperature can be given in rev-vdW-DF2, r²SCAN+rVV10, optB88-vdW and RPBE. With shared crowding, 923 K. The precursor's carbon has no sink in the model's main runs, so any that stays shuts the face, and limits the growth by assumption. A lack of deposition by the precursor alone, or a window's upper end, is therefore no sign that it's stable. In the other limit, if its carbon can also become graphite with no barrier, which may be too easy, the precursor alone first goes on depositing at 450 °C in rev-vdW-DF2. Only bare C atoms and chains become graphite, so any other fragments can jam the face, and delay that by over 100 K."}, {"member": "Ir(hfac)(CO)2", "note": "No temperature can be given in rev-vdW-DF2, r²SCAN+rVV10, optB88-vdW and RPBE. The precursor's carbon has no sink in the model's main runs, so any that stays shuts the face, and limits the growth by assumption. A lack of deposition by the precursor alone, or a window's upper end, is therefore no sign that it's stable. In the other limit, if its carbon can also become graphite with no barrier, which may be too easy, the precursor alone still stops up to 650 °C in rev-vdW-DF2. Other residues, or fragments that don't reach bare C, can still shut the face, so that is no sign of stability either."}, {"member": "IrCl(CO)3", "note": "The precursor's carbon has no sink in the model's main runs, so any that stays shuts the face, and limits the growth by assumption. A lack of deposition by the precursor alone, or a window's upper end, is therefore no sign that it's stable. In the other limit, if its carbon can also become graphite with no barrier, which may be too easy, the precursor alone first goes on depositing at 200 °C in rev-vdW-DF2. Only bare C atoms and chains become graphite, so any other fragments can jam the face, and delay that by over 100 K. IrCl3 (which is assumed to be as volatile as IrI3) leaves as fast as its vapour pressure in the model allows at 525 to 600 °C in rev-vdW-DF2; 575 to 650 °C in r²SCAN+rVV10; 550 to 650 °C in optB88-vdW. That rate is an upper bound, and the pressure can be several powers of ten off, so any etching, onset or end of growth there is unsure.", "r²SCAN+rVV10": 523.0, "optB88-vdW": 498.0, "RPBE": 498.0}, {"member": "IrCl3", "note": "In rev-vdW-DF2, if it is as volatile as IrI3, IrCl3's dose is over 10,000 times its vapour pressure at 50 to 600 °C, so it would probably just condense there. The model doesn't let it, so any growth there may be false.", "rev-vdW-DF2": 498.0, "optB88-vdW": 498.0, "RPBE": 498.0}, {"member": "IrCp(CO)2", "note": "No temperature can be given in rev-vdW-DF2, r²SCAN+rVV10, optB88-vdW and RPBE. As the precursor lands, a ligand already lets go of much of its hold on the metal, so its binding includes that, and its first barriers aren't those of the whole molecule. Whether a search finds such a form is partly chance, and can make similar precursors' binding differ by over 2 eV. The precursor's carbon has no sink in the model's main runs, so any that stays shuts the face, and limits the growth by assumption. A lack of deposition by the precursor alone, or a window's upper end, is therefore no sign that it's stable. In the other limit, if its carbon can also become graphite with no barrier, which may be too easy, the precursor alone first goes on depositing at 450 °C in rev-vdW-DF2. Only bare C atoms and chains become graphite, so any other fragments can jam the face, and delay that by over 100 K."}, {"member": "IrH(CO)4", "note": "With shared crowding, 373 K. The precursor's carbon has no sink in the model's main runs, so any that stays shuts the face, and limits the growth by assumption. A lack of deposition by the precursor alone, or a window's upper end, is therefore no sign that it's stable. In the other limit, if its carbon can also become graphite with no barrier, which may be too easy, the precursor alone first goes on depositing at 75 °C in rev-vdW-DF2. Only bare C atoms and chains become graphite, so any other fragments can jam the face, and delay that by over 100 K.", "rev-vdW-DF2": 348.0, "r²SCAN+rVV10": 373.0, "optB88-vdW": 348.0, "RPBE": 348.0}, {"member": "IrH(PF3)4", "note": "None up to 923 K in rev-vdW-DF2 and RPBE.", "r²SCAN+rVV10": 373.0, "optB88-vdW": 448.0}]}, {"quantity": "the lowest temperature at which one dose of the precursor by itself leaves a C atom a nm² in broken ligands, in K", "methods_and_checks": ["Our own mean-field simulations of thermal ALD on one face of the film, every 25 °C from 50 to 650 °C, with rate constants from plane-wave DFT: rev-vdW-DF2's structures and vibrations, and each functional's single points. Doses are 10 Pa of the precursor for 2 s and 100 Pa of each co-reactant for 10 s. optB88-vdW is close kin to rev-vdW-DF2, and RPBE has no dispersion, which can give a molecule a false barrier to landing. The model has only the film's own surface and buries free carbon only where a quantity says so, so it can miss the decomposition that ends a real window. It assumes that by-products never return, so that an uphill cycle can run, that a dose of Si or B limits itself, and that just one layer of a compound film can react in a cycle, and mixes freely. It also assumes that H and a co-reactant's own species don't crowd the precursor's, though in DFT's layers they do. Many windows rest on that, so a note gives rev-vdW-DF2's value with shared crowding where it differs. Each cycle has its own list of steps, whose choice can change a carbon-bearing precursor's growth hundreds of times, and decide whether there is any. A full layer can jam, since a step's products need their whole size in it, which can give a false lack of growth. Growth can be very sensitive to those sizes: making one residue 7% smaller cut one cycle's a hundredfold, and giving fragments that differ only in H their own sizes, in place of one, moved some onsets by over 200 K, in several functionals alike. Growth counts as the film's where it's near its composition, the precursor doesn't go on depositing with its residues, and no one foreign solid stays favoured, with over one atom a nm² of its foreign elements on the face, through all the doses (in unlimited growth, the precursor's) of the last cycle, or of most of the last ones where they swing. One usually is after some dose, so a real film may be impure. Growth doesn't count as self-limited where a longer dose of the precursor, or of a co-reactant with Al or Zn, was found to raise the deposit steeply, to several layers. All four functionals put every checked deposition from a halide, a carbonyl or RuO4 too far uphill, by about half of its enthalpy's mean size, so a lack of growth, or etching, may be false even where they agree. This model missed our pass mark against published processes (70% of each outcome right, and temperatures within 50 K, better than guessing their median and 75% in order). So did an earlier version, whose cases guided its changes. It ran at its own doses, on flat faces, and is fitted to no case, but wasn't built blind to any. Growth counted, self-limited or not, at any temperature that the paper tried, unless one foreign solid stayed favoured. The figures are rev-vdW-DF2's. Its new cases are too few for a pass. Of 6 processes that grew the metal, it grew it in 3, but all of those are just old cases with one more dose. In 6 that grew an oxide or a nitride, it grew no metal, but nothing else either. For 7 precursors, its temperatures of decomposition were a mean 219 K from the published ones (42% of the absolute temperature; +162 K with its sign), or 120 K (23%; +40 K) if their carbon can become graphite, against 85 K for guessing their median. Many of the published ones are only upper bounds, and one is disputed. On the old cases, which are no test of the changes, it grew the metal in 19 of the 24 that did (RPBE in 4, and rev-vdW-DF2 in 2 if every adsorbate crowds every other), and wrongly in 3 of the 11 that didn't. It was off by 78 K (16%; +58 K) in 18 lowest reported temperatures of growth, against 47 K for guessing, and by 267 K (50%; +255 K) in 8 of decomposition, or 126 K (24%; +37 K) with graphite, against 86 K. Temperatures outside 50 to 650 °C count as those ends, and without graphite 9 of the 15 precursors didn't decompose below 650 °C. Most of the processes that grew the metal burn the ligands of Ru, Rh or Ir, and none confirms the model's growth from a chloride, or of a silicide or an aluminide. The model also missed our pass mark on published processes for Co, Cu, Ni, Pt, W and four nitrides, with no silicide or aluminide among them. They were listed beforehand, but the model was then changed after runs on closely related cycles, and a few weren't calculated. In rev-vdW-DF2 it grew the metal in 13 of 15 that did (7 if every adsorbate crowds every other, and 4 in RPBE), though two of those were only a Cu precursor's own decomposition. The count stayed at 13 until more of nitrogen's steps were added, which made it 14, but that came after these results had been seen, so the gain is no test. It grew the metal in just 2 of 12 more that had been set aside as poorer tests. It grew a conducting nitride in 2 of 10 that did, and only from 450 °C. Of 28 that gave an oxide, another nitride or nothing, it wrongly grew the conductor in 11 (4 with that crowding), and nothing in 14. With O₂ or O₃ as the only co-reactant, all 12 processes of Co, Cu, Ni and W really gave oxides, but it gave the metal in 7. It was off by a mean 122 K (23% of the absolute temperature; +89 K with its sign) in 11 lowest reported temperatures of growth, most of all on the nitrides, against 79 K for guessing their median. In 11 temperatures of decomposition, many only bounds and none on Cu or Ni, it was off by 264 K (51%; +264 K), or 135 K (26%; +84 K) with graphite, against 66 K. Those figures count as 650 °C the 2 that didn't grow below that, and the 7 that didn't decompose (1 with graphite)."], "members": [{"member": "Ir(C2H4)2(acac)", "note": "None up to 923 K in RPBE. Perhaps lower in rev-vdW-DF2, r²SCAN+rVV10 and optB88-vdW. The precursor's carbon has no sink in the model's main runs, so any that stays shuts the face, and limits the growth by assumption. A lack of deposition by the precursor alone, or a window's upper end, is therefore no sign that it's stable. Only bare C atoms and chains become graphite, so any other fragments can jam the face, and delay that by over 100 K."}, {"member": "Ir(C2H4)2Cp", "note": "None up to 923 K in RPBE. Perhaps lower in rev-vdW-DF2, r²SCAN+rVV10 and optB88-vdW. The precursor's carbon has no sink in the model's main runs, so any that stays shuts the face, and limits the growth by assumption. A lack of deposition by the precursor alone, or a window's upper end, is therefore no sign that it's stable. In the other limit, if its carbon can also become graphite with no barrier, which may be too easy, the precursor alone first goes on depositing at 400 °C in rev-vdW-DF2. Only bare C atoms and chains become graphite, so any other fragments can jam the face, and delay that by over 100 K."}, {"member": "Ir(CH2CHCH2)(CO)3", "note": "Perhaps lower in rev-vdW-DF2, r²SCAN+rVV10 and optB88-vdW. With shared crowding, 398 K. The precursor's carbon has no sink in the model's main runs, so any that stays shuts the face, and limits the growth by assumption. A lack of deposition by the precursor alone, or a window's upper end, is therefore no sign that it's stable. In the other limit, if its carbon can also become graphite with no barrier, which may be too easy, the precursor alone first goes on depositing at 75 °C in rev-vdW-DF2. Only bare C atoms and chains become graphite, so any other fragments can jam the face, and delay that by over 100 K.", "RPBE": 498.0}, {"member": "Ir(CH2CHCH2)3", "note": "None up to 923 K in RPBE. Perhaps lower in rev-vdW-DF2, r²SCAN+rVV10 and optB88-vdW. As the precursor lands, a ligand already lets go of much of its hold on the metal, so its binding includes that, and its first barriers aren't those of the whole molecule. Whether a search finds such a form is partly chance, and can make similar precursors' binding differ by over 2 eV. The precursor's carbon has no sink in the model's main runs, so any that stays shuts the face, and limits the growth by assumption. A lack of deposition by the precursor alone, or a window's upper end, is therefore no sign that it's stable. In the other limit, if its carbon can also become graphite with no barrier, which may be too easy, the precursor alone first goes on depositing at 200 °C in rev-vdW-DF2. Only bare C atoms and chains become graphite, so any other fragments can jam the face, and delay that by over 100 K."}, {"member": "Ir(CH2CHCHCH2)Cp", "note": "None up to 923 K in RPBE. Perhaps lower in rev-vdW-DF2, r²SCAN+rVV10 and optB88-vdW. The precursor's carbon has no sink in the model's main runs, so any that stays shuts the face, and limits the growth by assumption. A lack of deposition by the precursor alone, or a window's upper end, is therefore no sign that it's stable. In the other limit, if its carbon can also become graphite with no barrier, which may be too easy, the precursor alone first goes on depositing at 475 °C in rev-vdW-DF2. Only bare C atoms and chains become graphite, so any other fragments can jam the face, and delay that by over 100 K."}, {"member": "Ir(EtCp)(CO)2", "note": "Perhaps lower in rev-vdW-DF2, r²SCAN+rVV10 and optB88-vdW. At 300 °C in rev-vdW-DF2; 600 °C in r²SCAN+rVV10 the deposit rises in step with the precursor's dose, though the precursor alone deposits almost nothing. That run has only the shared steps, and may crowd the precursor's own O, N or Si differently, so either result may be false. As the precursor lands, a ligand already lets go of much of its hold on the metal, so its binding includes that, and its first barriers aren't those of the whole molecule. Whether a search finds such a form is partly chance, and can make similar precursors' binding differ by over 2 eV. The precursor's carbon has no sink in the model's main runs, so any that stays shuts the face, and limits the growth by assumption. A lack of deposition by the precursor alone, or a window's upper end, is therefore no sign that it's stable. Only bare C atoms and chains become graphite, so any other fragments can jam the face, and delay that by over 100 K.", "RPBE": 523.0}, {"member": "Ir(EtCp)(chd)", "note": "None up to 923 K in RPBE. Perhaps lower in rev-vdW-DF2, r²SCAN+rVV10 and optB88-vdW. The precursor's carbon has no sink in the model's main runs, so any that stays shuts the face, and limits the growth by assumption. A lack of deposition by the precursor alone, or a window's upper end, is therefore no sign that it's stable. In the other limit, if its carbon can also become graphite with no barrier, which may be too easy, the precursor alone first goes on depositing at 350 °C in rev-vdW-DF2. Only bare C atoms and chains become graphite, so any other fragments can jam the face, and delay that by over 100 K."}, {"member": "Ir(EtCp)(cod)", "note": "None up to 923 K in RPBE. Perhaps lower in rev-vdW-DF2, r²SCAN+rVV10 and optB88-vdW. The precursor's carbon has no sink in the model's main runs, so any that stays shuts the face, and limits the growth by assumption. A lack of deposition by the precursor alone, or a window's upper end, is therefore no sign that it's stable. In the other limit, if its carbon can also become graphite with no barrier, which may be too easy, the precursor alone first goes on depositing at 350 °C in rev-vdW-DF2. Only bare C atoms and chains become graphite, so any other fragments can jam the face, and delay that by over 100 K."}, {"member": "Ir(Me-amd)(CO)2", "note": "Perhaps lower in rev-vdW-DF2, r²SCAN+rVV10 and optB88-vdW. The precursor's carbon has no sink in the model's main runs, so any that stays shuts the face, and limits the growth by assumption. A lack of deposition by the precursor alone, or a window's upper end, is therefore no sign that it's stable. Only bare C atoms and chains become graphite, so any other fragments can jam the face, and delay that by over 100 K.", "RPBE": 448.0}, {"member": "Ir(MeCp)(chd)", "note": "None up to 923 K in RPBE. Perhaps lower in rev-vdW-DF2, r²SCAN+rVV10 and optB88-vdW. The precursor's carbon has no sink in the model's main runs, so any that stays shuts the face, and limits the growth by assumption. A lack of deposition by the precursor alone, or a window's upper end, is therefore no sign that it's stable. In the other limit, if its carbon can also become graphite with no barrier, which may be too easy, the precursor alone first goes on depositing at 425 °C in rev-vdW-DF2. Only bare C atoms and chains become graphite, so any other fragments can jam the face, and delay that by over 100 K."}, {"member": "Ir(MeCp)(cod)", "note": "None up to 923 K in RPBE. Perhaps lower in rev-vdW-DF2, r²SCAN+rVV10 and optB88-vdW. The precursor's carbon has no sink in the model's main runs, so any that stays shuts the face, and limits the growth by assumption. A lack of deposition by the precursor alone, or a window's upper end, is therefore no sign that it's stable. In the other limit, if its carbon can also become graphite with no barrier, which may be too easy, the precursor alone first goes on depositing at 400 °C in rev-vdW-DF2. Only bare C atoms and chains become graphite, so any other fragments can jam the face, and delay that by over 100 K."}, {"member": "Ir(acac)(CO)2", "note": "None up to 923 K in RPBE. Perhaps lower in rev-vdW-DF2, r²SCAN+rVV10 and optB88-vdW. The precursor's carbon has no sink in the model's main runs, so any that stays shuts the face, and limits the growth by assumption. A lack of deposition by the precursor alone, or a window's upper end, is therefore no sign that it's stable. Only bare C atoms and chains become graphite, so any other fragments can jam the face, and delay that by over 100 K."}, {"member": "Ir(acac)3", "note": "None up to 923 K in RPBE. Perhaps lower in rev-vdW-DF2, r²SCAN+rVV10 and optB88-vdW. The precursor's carbon has no sink in the model's main runs, so any that stays shuts the face, and limits the growth by assumption. A lack of deposition by the precursor alone, or a window's upper end, is therefore no sign that it's stable. Only bare C atoms and chains become graphite, so any other fragments can jam the face, and delay that by over 100 K."}, {"member": "Ir(cod)Cp", "note": "None up to 923 K in RPBE. Perhaps lower in rev-vdW-DF2, r²SCAN+rVV10 and optB88-vdW. The precursor's carbon has no sink in the model's main runs, so any that stays shuts the face, and limits the growth by assumption. A lack of deposition by the precursor alone, or a window's upper end, is therefore no sign that it's stable. In the other limit, if its carbon can also become graphite with no barrier, which may be too easy, the precursor alone first goes on depositing at 450 °C in rev-vdW-DF2. Only bare C atoms and chains become graphite, so any other fragments can jam the face, and delay that by over 100 K."}, {"member": "Ir(hfac)(CO)2", "note": "None up to 923 K in RPBE. Perhaps lower in rev-vdW-DF2, r²SCAN+rVV10 and optB88-vdW. The precursor's carbon has no sink in the model's main runs, so any that stays shuts the face, and limits the growth by assumption. A lack of deposition by the precursor alone, or a window's upper end, is therefore no sign that it's stable. In the other limit, if its carbon can also become graphite with no barrier, which may be too easy, the precursor alone still stops up to 650 °C in rev-vdW-DF2. Other residues, or fragments that don't reach bare C, can still shut the face, so that is no sign of stability either."}, {"member": "IrCl(CO)3", "note": "None up to 923 K in rev-vdW-DF2, r²SCAN+rVV10, optB88-vdW and RPBE. The precursor's carbon has no sink in the model's main runs, so any that stays shuts the face, and limits the growth by assumption. A lack of deposition by the precursor alone, or a window's upper end, is therefore no sign that it's stable. In the other limit, if its carbon can also become graphite with no barrier, which may be too easy, the precursor alone first goes on depositing at 200 °C in rev-vdW-DF2. Only bare C atoms and chains become graphite, so any other fragments can jam the face, and delay that by over 100 K. IrCl3 (which is assumed to be as volatile as IrI3) leaves as fast as its vapour pressure in the model allows at 525 to 600 °C in rev-vdW-DF2; 575 to 650 °C in r²SCAN+rVV10; 550 to 650 °C in optB88-vdW. That rate is an upper bound, and the pressure can be several powers of ten off, so any etching, onset or end of growth there is unsure."}, {"member": "IrCp(CO)2", "note": "Perhaps lower in rev-vdW-DF2, r²SCAN+rVV10 and optB88-vdW. With shared crowding, 373 K. As the precursor lands, a ligand already lets go of much of its hold on the metal, so its binding includes that, and its first barriers aren't those of the whole molecule. Whether a search finds such a form is partly chance, and can make similar precursors' binding differ by over 2 eV. The precursor's carbon has no sink in the model's main runs, so any that stays shuts the face, and limits the growth by assumption. A lack of deposition by the precursor alone, or a window's upper end, is therefore no sign that it's stable. In the other limit, if its carbon can also become graphite with no barrier, which may be too easy, the precursor alone first goes on depositing at 450 °C in rev-vdW-DF2. Only bare C atoms and chains become graphite, so any other fragments can jam the face, and delay that by over 100 K.", "RPBE": 598.0}, {"member": "IrH(CO)4", "note": "None up to 923 K in rev-vdW-DF2, r²SCAN+rVV10, optB88-vdW and RPBE. The precursor's carbon has no sink in the model's main runs, so any that stays shuts the face, and limits the growth by assumption. A lack of deposition by the precursor alone, or a window's upper end, is therefore no sign that it's stable. In the other limit, if its carbon can also become graphite with no barrier, which may be too easy, the precursor alone first goes on depositing at 75 °C in rev-vdW-DF2. Only bare C atoms and chains become graphite, so any other fragments can jam the face, and delay that by over 100 K."}]}, {"quantity": "the lowest temperature at which the precursor by itself goes on depositing if its carbon can also become graphite with no barrier, in K", "methods_and_checks": ["Our own mean-field simulations of thermal ALD on one face of the film, every 25 °C from 50 to 650 °C, with rate constants from plane-wave DFT: rev-vdW-DF2's structures and vibrations, and each functional's single points. Doses are 10 Pa of the precursor for 2 s and 100 Pa of each co-reactant for 10 s. optB88-vdW is close kin to rev-vdW-DF2, and RPBE has no dispersion, which can give a molecule a false barrier to landing. The model has only the film's own surface and buries free carbon only where a quantity says so, so it can miss the decomposition that ends a real window. It assumes that by-products never return, so that an uphill cycle can run, that a dose of Si or B limits itself, and that just one layer of a compound film can react in a cycle, and mixes freely. It also assumes that H and a co-reactant's own species don't crowd the precursor's, though in DFT's layers they do. Many windows rest on that, so a note gives rev-vdW-DF2's value with shared crowding where it differs. Each cycle has its own list of steps, whose choice can change a carbon-bearing precursor's growth hundreds of times, and decide whether there is any. A full layer can jam, since a step's products need their whole size in it, which can give a false lack of growth. Growth can be very sensitive to those sizes: making one residue 7% smaller cut one cycle's a hundredfold, and giving fragments that differ only in H their own sizes, in place of one, moved some onsets by over 200 K, in several functionals alike. Growth counts as the film's where it's near its composition, the precursor doesn't go on depositing with its residues, and no one foreign solid stays favoured, with over one atom a nm² of its foreign elements on the face, through all the doses (in unlimited growth, the precursor's) of the last cycle, or of most of the last ones where they swing. One usually is after some dose, so a real film may be impure. Growth doesn't count as self-limited where a longer dose of the precursor, or of a co-reactant with Al or Zn, was found to raise the deposit steeply, to several layers. All four functionals put every checked deposition from a halide, a carbonyl or RuO4 too far uphill, by about half of its enthalpy's mean size, so a lack of growth, or etching, may be false even where they agree. This model missed our pass mark against published processes (70% of each outcome right, and temperatures within 50 K, better than guessing their median and 75% in order). So did an earlier version, whose cases guided its changes. It ran at its own doses, on flat faces, and is fitted to no case, but wasn't built blind to any. Growth counted, self-limited or not, at any temperature that the paper tried, unless one foreign solid stayed favoured. The figures are rev-vdW-DF2's. Its new cases are too few for a pass. Of 6 processes that grew the metal, it grew it in 3, but all of those are just old cases with one more dose. In 6 that grew an oxide or a nitride, it grew no metal, but nothing else either. For 7 precursors, its temperatures of decomposition were a mean 219 K from the published ones (42% of the absolute temperature; +162 K with its sign), or 120 K (23%; +40 K) if their carbon can become graphite, against 85 K for guessing their median. Many of the published ones are only upper bounds, and one is disputed. On the old cases, which are no test of the changes, it grew the metal in 19 of the 24 that did (RPBE in 4, and rev-vdW-DF2 in 2 if every adsorbate crowds every other), and wrongly in 3 of the 11 that didn't. It was off by 78 K (16%; +58 K) in 18 lowest reported temperatures of growth, against 47 K for guessing, and by 267 K (50%; +255 K) in 8 of decomposition, or 126 K (24%; +37 K) with graphite, against 86 K. Temperatures outside 50 to 650 °C count as those ends, and without graphite 9 of the 15 precursors didn't decompose below 650 °C. Most of the processes that grew the metal burn the ligands of Ru, Rh or Ir, and none confirms the model's growth from a chloride, or of a silicide or an aluminide. The model also missed our pass mark on published processes for Co, Cu, Ni, Pt, W and four nitrides, with no silicide or aluminide among them. They were listed beforehand, but the model was then changed after runs on closely related cycles, and a few weren't calculated. In rev-vdW-DF2 it grew the metal in 13 of 15 that did (7 if every adsorbate crowds every other, and 4 in RPBE), though two of those were only a Cu precursor's own decomposition. The count stayed at 13 until more of nitrogen's steps were added, which made it 14, but that came after these results had been seen, so the gain is no test. It grew the metal in just 2 of 12 more that had been set aside as poorer tests. It grew a conducting nitride in 2 of 10 that did, and only from 450 °C. Of 28 that gave an oxide, another nitride or nothing, it wrongly grew the conductor in 11 (4 with that crowding), and nothing in 14. With O₂ or O₃ as the only co-reactant, all 12 processes of Co, Cu, Ni and W really gave oxides, but it gave the metal in 7. It was off by a mean 122 K (23% of the absolute temperature; +89 K with its sign) in 11 lowest reported temperatures of growth, most of all on the nitrides, against 79 K for guessing their median. In 11 temperatures of decomposition, many only bounds and none on Cu or Ni, it was off by 264 K (51%; +264 K), or 135 K (26%; +84 K) with graphite, against 66 K. Those figures count as 650 °C the 2 that didn't grow below that, and the 7 that didn't decompose (1 with graphite)."], "members": [{"member": "Ir(C2H4)2(acac)", "note": "No temperature can be given in RPBE. With shared crowding, 448 K. The precursor's carbon has no sink in the model's main runs, so any that stays shuts the face, and limits the growth by assumption. A lack of deposition by the precursor alone, or a window's upper end, is therefore no sign that it's stable. Only bare C atoms and chains become graphite, so any other fragments can jam the face, and delay that by over 100 K.", "rev-vdW-DF2": 423.0, "optB88-vdW": 423.0}, {"member": "Ir(C2H4)2Cp", "note": "No temperature can be given in RPBE. The precursor's carbon has no sink in the model's main runs, so any that stays shuts the face, and limits the growth by assumption. A lack of deposition by the precursor alone, or a window's upper end, is therefore no sign that it's stable. In the other limit, if its carbon can also become graphite with no barrier, which may be too easy, the precursor alone first goes on depositing at 400 °C in rev-vdW-DF2. Only bare C atoms and chains become graphite, so any other fragments can jam the face, and delay that by over 100 K.", "rev-vdW-DF2": 673.0, "r²SCAN+rVV10": 698.0, "optB88-vdW": 673.0}, {"member": "Ir(CH2CHCH2)(CO)3", "note": "With shared crowding, 373 K. The precursor's carbon has no sink in the model's main runs, so any that stays shuts the face, and limits the growth by assumption. A lack of deposition by the precursor alone, or a window's upper end, is therefore no sign that it's stable. In the other limit, if its carbon can also become graphite with no barrier, which may be too easy, the precursor alone first goes on depositing at 75 °C in rev-vdW-DF2. Only bare C atoms and chains become graphite, so any other fragments can jam the face, and delay that by over 100 K.", "rev-vdW-DF2": 348.0, "r²SCAN+rVV10": 373.0, "optB88-vdW": 348.0}, {"member": "Ir(CH2CHCH2)3", "note": "No temperature can be given in RPBE. As the precursor lands, a ligand already lets go of much of its hold on the metal, so its binding includes that, and its first barriers aren't those of the whole molecule. Whether a search finds such a form is partly chance, and can make similar precursors' binding differ by over 2 eV. The precursor's carbon has no sink in the model's main runs, so any that stays shuts the face, and limits the growth by assumption. A lack of deposition by the precursor alone, or a window's upper end, is therefore no sign that it's stable. In the other limit, if its carbon can also become graphite with no barrier, which may be too easy, the precursor alone first goes on depositing at 200 °C in rev-vdW-DF2. Only bare C atoms and chains become graphite, so any other fragments can jam the face, and delay that by over 100 K.", "r²SCAN+rVV10": 523.0}, {"member": "Ir(CH2CHCHCH2)Cp", "note": "No temperature can be given in RPBE. With shared crowding, 723 K. The precursor's carbon has no sink in the model's main runs, so any that stays shuts the face, and limits the growth by assumption. A lack of deposition by the precursor alone, or a window's upper end, is therefore no sign that it's stable. In the other limit, if its carbon can also become graphite with no barrier, which may be too easy, the precursor alone first goes on depositing at 475 °C in rev-vdW-DF2. Only bare C atoms and chains become graphite, so any other fragments can jam the face, and delay that by over 100 K.", "rev-vdW-DF2": 748.0, "r²SCAN+rVV10": 773.0, "optB88-vdW": 748.0}, {"member": "Ir(EtCp)(CO)2", "note": "With shared crowding, 373 K. At 300 °C in rev-vdW-DF2; 600 °C in r²SCAN+rVV10 the deposit rises in step with the precursor's dose, though the precursor alone deposits almost nothing. That run has only the shared steps, and may crowd the precursor's own O, N or Si differently, so either result may be false. As the precursor lands, a ligand already lets go of much of its hold on the metal, so its binding includes that, and its first barriers aren't those of the whole molecule. Whether a search finds such a form is partly chance, and can make similar precursors' binding differ by over 2 eV. The precursor's carbon has no sink in the model's main runs, so any that stays shuts the face, and limits the growth by assumption. A lack of deposition by the precursor alone, or a window's upper end, is therefore no sign that it's stable. Only bare C atoms and chains become graphite, so any other fragments can jam the face, and delay that by over 100 K.", "rev-vdW-DF2": 498.0, "r²SCAN+rVV10": 573.0, "RPBE": 598.0}, {"member": "Ir(EtCp)(chd)", "note": "No temperature can be given in RPBE. The precursor's carbon has no sink in the model's main runs, so any that stays shuts the face, and limits the growth by assumption. A lack of deposition by the precursor alone, or a window's upper end, is therefore no sign that it's stable. In the other limit, if its carbon can also become graphite with no barrier, which may be too easy, the precursor alone first goes on depositing at 350 °C in rev-vdW-DF2. Only bare C atoms and chains become graphite, so any other fragments can jam the face, and delay that by over 100 K.", "rev-vdW-DF2": 623.0, "r²SCAN+rVV10": 673.0, "optB88-vdW": 623.0}, {"member": "Ir(EtCp)(cod)", "note": "No temperature can be given in RPBE. The precursor's carbon has no sink in the model's main runs, so any that stays shuts the face, and limits the growth by assumption. A lack of deposition by the precursor alone, or a window's upper end, is therefore no sign that it's stable. In the other limit, if its carbon can also become graphite with no barrier, which may be too easy, the precursor alone first goes on depositing at 350 °C in rev-vdW-DF2. Only bare C atoms and chains become graphite, so any other fragments can jam the face, and delay that by over 100 K.", "rev-vdW-DF2": 623.0, "r²SCAN+rVV10": 698.0, "optB88-vdW": 623.0}, {"member": "Ir(Me-amd)(CO)2", "note": "With shared crowding, 398 K. The precursor's carbon has no sink in the model's main runs, so any that stays shuts the face, and limits the growth by assumption. A lack of deposition by the precursor alone, or a window's upper end, is therefore no sign that it's stable. Only bare C atoms and chains become graphite, so any other fragments can jam the face, and delay that by over 100 K.", "rev-vdW-DF2": 448.0, "r²SCAN+rVV10": 498.0, "optB88-vdW": 448.0}, {"member": "Ir(MeCp)(chd)", "note": "No temperature can be given in RPBE. With shared crowding, 673 K. The precursor's carbon has no sink in the model's main runs, so any that stays shuts the face, and limits the growth by assumption. A lack of deposition by the precursor alone, or a window's upper end, is therefore no sign that it's stable. In the other limit, if its carbon can also become graphite with no barrier, which may be too easy, the precursor alone first goes on depositing at 425 °C in rev-vdW-DF2. Only bare C atoms and chains become graphite, so any other fragments can jam the face, and delay that by over 100 K.", "rev-vdW-DF2": 698.0, "r²SCAN+rVV10": 748.0, "optB88-vdW": 673.0}, {"member": "Ir(MeCp)(cod)", "note": "No temperature can be given in RPBE. With shared crowding, 648 K. The precursor's carbon has no sink in the model's main runs, so any that stays shuts the face, and limits the growth by assumption. A lack of deposition by the precursor alone, or a window's upper end, is therefore no sign that it's stable. In the other limit, if its carbon can also become graphite with no barrier, which may be too easy, the precursor alone first goes on depositing at 400 °C in rev-vdW-DF2. Only bare C atoms and chains become graphite, so any other fragments can jam the face, and delay that by over 100 K.", "rev-vdW-DF2": 673.0, "r²SCAN+rVV10": 673.0, "optB88-vdW": 773.0}, {"member": "Ir(acac)(CO)2", "note": "The precursor's carbon has no sink in the model's main runs, so any that stays shuts the face, and limits the growth by assumption. A lack of deposition by the precursor alone, or a window's upper end, is therefore no sign that it's stable. Only bare C atoms and chains become graphite, so any other fragments can jam the face, and delay that by over 100 K.", "rev-vdW-DF2": 448.0, "optB88-vdW": 448.0, "RPBE": 523.0}, {"member": "Ir(acac)3", "note": "No temperature can be given in RPBE. The precursor's carbon has no sink in the model's main runs, so any that stays shuts the face, and limits the growth by assumption. A lack of deposition by the precursor alone, or a window's upper end, is therefore no sign that it's stable. Only bare C atoms and chains become graphite, so any other fragments can jam the face, and delay that by over 100 K.", "rev-vdW-DF2": 498.0, "optB88-vdW": 498.0}, {"member": "Ir(cod)Cp", "note": "No temperature can be given in RPBE. With shared crowding, 698 K. The precursor's carbon has no sink in the model's main runs, so any that stays shuts the face, and limits the growth by assumption. A lack of deposition by the precursor alone, or a window's upper end, is therefore no sign that it's stable. In the other limit, if its carbon can also become graphite with no barrier, which may be too easy, the precursor alone first goes on depositing at 450 °C in rev-vdW-DF2. Only bare C atoms and chains become graphite, so any other fragments can jam the face, and delay that by over 100 K.", "rev-vdW-DF2": 723.0, "r²SCAN+rVV10": 773.0, "optB88-vdW": 748.0}, {"member": "Ir(hfac)(CO)2", "note": "No temperature can be given in rev-vdW-DF2, r²SCAN+rVV10, optB88-vdW and RPBE. The precursor's carbon has no sink in the model's main runs, so any that stays shuts the face, and limits the growth by assumption. A lack of deposition by the precursor alone, or a window's upper end, is therefore no sign that it's stable. In the other limit, if its carbon can also become graphite with no barrier, which may be too easy, the precursor alone still stops up to 650 °C in rev-vdW-DF2. Other residues, or fragments that don't reach bare C, can still shut the face, so that is no sign of stability either."}, {"member": "IrCl(CO)3", "note": "The precursor's carbon has no sink in the model's main runs, so any that stays shuts the face, and limits the growth by assumption. A lack of deposition by the precursor alone, or a window's upper end, is therefore no sign that it's stable. In the other limit, if its carbon can also become graphite with no barrier, which may be too easy, the precursor alone first goes on depositing at 200 °C in rev-vdW-DF2. Only bare C atoms and chains become graphite, so any other fragments can jam the face, and delay that by over 100 K. IrCl3 (which is assumed to be as volatile as IrI3) leaves as fast as its vapour pressure in the model allows at 525 to 600 °C in rev-vdW-DF2; 575 to 650 °C in r²SCAN+rVV10; 550 to 650 °C in optB88-vdW. That rate is an upper bound, and the pressure can be several powers of ten off, so any etching, onset or end of growth there is unsure.", "r²SCAN+rVV10": 523.0, "optB88-vdW": 498.0, "RPBE": 498.0}, {"member": "IrCp(CO)2", "note": "As the precursor lands, a ligand already lets go of much of its hold on the metal, so its binding includes that, and its first barriers aren't those of the whole molecule. Whether a search finds such a form is partly chance, and can make similar precursors' binding differ by over 2 eV. The precursor's carbon has no sink in the model's main runs, so any that stays shuts the face, and limits the growth by assumption. A lack of deposition by the precursor alone, or a window's upper end, is therefore no sign that it's stable. In the other limit, if its carbon can also become graphite with no barrier, which may be too easy, the precursor alone first goes on depositing at 450 °C in rev-vdW-DF2. Only bare C atoms and chains become graphite, so any other fragments can jam the face, and delay that by over 100 K.", "rev-vdW-DF2": 723.0, "r²SCAN+rVV10": 748.0, "optB88-vdW": 723.0, "RPBE": 673.0}, {"member": "IrH(CO)4", "note": "With shared crowding, 373 K. The precursor's carbon has no sink in the model's main runs, so any that stays shuts the face, and limits the growth by assumption. A lack of deposition by the precursor alone, or a window's upper end, is therefore no sign that it's stable. In the other limit, if its carbon can also become graphite with no barrier, which may be too easy, the precursor alone first goes on depositing at 75 °C in rev-vdW-DF2. Only bare C atoms and chains become graphite, so any other fragments can jam the face, and delay that by over 100 K.", "rev-vdW-DF2": 348.0, "r²SCAN+rVV10": 373.0, "optB88-vdW": 348.0, "RPBE": 348.0}]}, {"quantity": "the width of the film's window of self-limited growth up to 400 °C, in K (25 for each temperature in it)", "methods_and_checks": ["Our own mean-field simulations of thermal ALD on one face of the film, every 25 °C from 50 to 650 °C, with rate constants from plane-wave DFT: rev-vdW-DF2's structures and vibrations, and each functional's single points. Doses are 10 Pa of the precursor for 2 s and 100 Pa of each co-reactant for 10 s. optB88-vdW is close kin to rev-vdW-DF2, and RPBE has no dispersion, which can give a molecule a false barrier to landing. The model has only the film's own surface and buries free carbon only where a quantity says so, so it can miss the decomposition that ends a real window. It assumes that by-products never return, so that an uphill cycle can run, that a dose of Si or B limits itself, and that just one layer of a compound film can react in a cycle, and mixes freely. It also assumes that H and a co-reactant's own species don't crowd the precursor's, though in DFT's layers they do. Many windows rest on that, so a note gives rev-vdW-DF2's value with shared crowding where it differs. Each cycle has its own list of steps, whose choice can change a carbon-bearing precursor's growth hundreds of times, and decide whether there is any. A full layer can jam, since a step's products need their whole size in it, which can give a false lack of growth. Growth can be very sensitive to those sizes: making one residue 7% smaller cut one cycle's a hundredfold, and giving fragments that differ only in H their own sizes, in place of one, moved some onsets by over 200 K, in several functionals alike. Growth counts as the film's where it's near its composition, the precursor doesn't go on depositing with its residues, and no one foreign solid stays favoured, with over one atom a nm² of its foreign elements on the face, through all the doses (in unlimited growth, the precursor's) of the last cycle, or of most of the last ones where they swing. One usually is after some dose, so a real film may be impure. Growth doesn't count as self-limited where a longer dose of the precursor, or of a co-reactant with Al or Zn, was found to raise the deposit steeply, to several layers. All four functionals put every checked deposition from a halide, a carbonyl or RuO4 too far uphill, by about half of its enthalpy's mean size, so a lack of growth, or etching, may be false even where they agree. This model missed our pass mark against published processes (70% of each outcome right, and temperatures within 50 K, better than guessing their median and 75% in order). So did an earlier version, whose cases guided its changes. It ran at its own doses, on flat faces, and is fitted to no case, but wasn't built blind to any. Growth counted, self-limited or not, at any temperature that the paper tried, unless one foreign solid stayed favoured. The figures are rev-vdW-DF2's. Its new cases are too few for a pass. Of 6 processes that grew the metal, it grew it in 3, but all of those are just old cases with one more dose. In 6 that grew an oxide or a nitride, it grew no metal, but nothing else either. For 7 precursors, its temperatures of decomposition were a mean 219 K from the published ones (42% of the absolute temperature; +162 K with its sign), or 120 K (23%; +40 K) if their carbon can become graphite, against 85 K for guessing their median. Many of the published ones are only upper bounds, and one is disputed. On the old cases, which are no test of the changes, it grew the metal in 19 of the 24 that did (RPBE in 4, and rev-vdW-DF2 in 2 if every adsorbate crowds every other), and wrongly in 3 of the 11 that didn't. It was off by 78 K (16%; +58 K) in 18 lowest reported temperatures of growth, against 47 K for guessing, and by 267 K (50%; +255 K) in 8 of decomposition, or 126 K (24%; +37 K) with graphite, against 86 K. Temperatures outside 50 to 650 °C count as those ends, and without graphite 9 of the 15 precursors didn't decompose below 650 °C. Most of the processes that grew the metal burn the ligands of Ru, Rh or Ir, and none confirms the model's growth from a chloride, or of a silicide or an aluminide. The model also missed our pass mark on published processes for Co, Cu, Ni, Pt, W and four nitrides, with no silicide or aluminide among them. They were listed beforehand, but the model was then changed after runs on closely related cycles, and a few weren't calculated. In rev-vdW-DF2 it grew the metal in 13 of 15 that did (7 if every adsorbate crowds every other, and 4 in RPBE), though two of those were only a Cu precursor's own decomposition. The count stayed at 13 until more of nitrogen's steps were added, which made it 14, but that came after these results had been seen, so the gain is no test. It grew the metal in just 2 of 12 more that had been set aside as poorer tests. It grew a conducting nitride in 2 of 10 that did, and only from 450 °C. Of 28 that gave an oxide, another nitride or nothing, it wrongly grew the conductor in 11 (4 with that crowding), and nothing in 14. With O₂ or O₃ as the only co-reactant, all 12 processes of Co, Cu, Ni and W really gave oxides, but it gave the metal in 7. It was off by a mean 122 K (23% of the absolute temperature; +89 K with its sign) in 11 lowest reported temperatures of growth, most of all on the nitrides, against 79 K for guessing their median. In 11 temperatures of decomposition, many only bounds and none on Cu or Ni, it was off by 264 K (51%; +264 K), or 135 K (26%; +84 K) with graphite, against 66 K. Those figures count as 650 °C the 2 that didn't grow below that, and the 7 that didn't decompose (1 with graphite)."], "members": [{"member": "Ir(C2H4)2(acac)", "note": "With shared crowding, 0 K. The precursor's own deposition leaves 0 K of rev-vdW-DF2's window if its carbon can also become graphite with no barrier. At 275 °C rev-vdW-DF2 favours solid C after Ir(C2H4)2(acac), by 1.04 eV an atom; and IrO2 after O2, by 0.44 eV an atom. The model keeps such atoms on top, for another dose to remove, so a real film may be less pure, or that solid. The precursor's carbon has no sink in the model's main runs, so any that stays shuts the face, and limits the growth by assumption. A lack of deposition by the precursor alone, or a window's upper end, is therefore no sign that it's stable. Only bare C atoms and chains become graphite, so any other fragments can jam the face, and delay that by over 100 K. IrO2 or IrO3 leaves as fast as its vapour pressure in the model allows at 325 to 650 °C in rev-vdW-DF2; 500 to 650 °C in r²SCAN+rVV10; 325 to 650 °C in optB88-vdW. That rate is an upper bound, and the pressure can be several powers of ten off, so any etching, onset or end of growth there is unsure. Up to 400 °C the film is etched as IrO3 in only some functionals (400 °C in rev-vdW-DF2; 50 to 400 °C in RPBE), so that may be their error. At 50 °C that gas's vapour pressure is about 1e-21 Pa in rev-vdW-DF2, 1e-30 Pa in r²SCAN+rVV10, 1e-22 Pa in optB88-vdW and 1e2 Pa in RPBE.", "rev-vdW-DF2": 200.0, "optB88-vdW": 125.0, "RPBE": 0.0}, {"member": "Ir(C2H4)2Cp", "note": "With shared crowding, 0 K. At 325 °C rev-vdW-DF2 favours solid C after Ir(C2H4)2Cp, by 0.78 eV an atom; and IrO2 after O2, by 0.40 eV an atom. The model keeps such atoms on top, for another dose to remove, so a real film may be less pure, or that solid. The precursor's carbon has no sink in the model's main runs, so any that stays shuts the face, and limits the growth by assumption. A lack of deposition by the precursor alone, or a window's upper end, is therefore no sign that it's stable. In the other limit, if its carbon can also become graphite with no barrier, which may be too easy, the precursor alone first goes on depositing at 400 °C in rev-vdW-DF2. Only bare C atoms and chains become graphite, so any other fragments can jam the face, and delay that by over 100 K. IrO2 or IrO3 leaves as fast as its vapour pressure in the model allows at 325 to 650 °C in rev-vdW-DF2; 500 to 650 °C in r²SCAN+rVV10; 325 to 650 °C in optB88-vdW. That rate is an upper bound, and the pressure can be several powers of ten off, so any etching, onset or end of growth there is unsure. Up to 400 °C the film is etched as IrO3 in only some functionals (400 °C in rev-vdW-DF2; 50 to 400 °C in RPBE), so that may be their error. At 50 °C that gas's vapour pressure is about 1e-21 Pa in rev-vdW-DF2, 1e-30 Pa in r²SCAN+rVV10, 1e-22 Pa in optB88-vdW and 1e2 Pa in RPBE.", "rev-vdW-DF2": 100.0, "r²SCAN+rVV10": 125.0, "RPBE": 0.0}, {"member": "Ir(CH2CHCH2)(CO)3", "note": "With shared crowding, 25 K. The precursor's own deposition leaves 50 K of rev-vdW-DF2's window if its carbon can also become graphite with no barrier. The model keeps such atoms on top, for another dose to remove, so a real film may be less pure, or that solid. The precursor's carbon has no sink in the model's main runs, so any that stays shuts the face, and limits the growth by assumption. A lack of deposition by the precursor alone, or a window's upper end, is therefore no sign that it's stable. In the other limit, if its carbon can also become graphite with no barrier, which may be too easy, the precursor alone first goes on depositing at 75 °C in rev-vdW-DF2. Only bare C atoms and chains become graphite, so any other fragments can jam the face, and delay that by over 100 K. IrO2 or IrO3 leaves as fast as its vapour pressure in the model allows at 325 to 650 °C in rev-vdW-DF2; 500 to 650 °C in r²SCAN+rVV10; 325 to 650 °C in optB88-vdW. That rate is an upper bound, and the pressure can be several powers of ten off, so any etching, onset or end of growth there is unsure. Only thresholds tell the two apart, so it may still rise in step with the dose. Such swings need the model's uniform layer, and may not be real. Up to 400 °C the film is etched as IrO3 in only some functionals (50 to 400 °C in RPBE), so that may be their error. At 50 °C that gas's vapour pressure is about 1e-21 Pa in rev-vdW-DF2, 1e-30 Pa in r²SCAN+rVV10, 1e-22 Pa in optB88-vdW and 1e2 Pa in RPBE.", "RPBE": 0.0}, {"member": "Ir(CH2CHCH2)3", "note": "With shared crowding, 0 K. The precursor's own deposition leaves 50 K of rev-vdW-DF2's window if its carbon can also become graphite with no barrier. At 250 °C rev-vdW-DF2 favours solid C after Ir(CH2CHCH2)3, by 1.05 eV an atom; and IrO2 after O2, by 0.46 eV an atom. The model keeps such atoms on top, for another dose to remove, so a real film may be less pure, or that solid. As the precursor lands, a ligand already lets go of much of its hold on the metal, so its binding includes that, and its first barriers aren't those of the whole molecule. Whether a search finds such a form is partly chance, and can make similar precursors' binding differ by over 2 eV. The precursor's carbon has no sink in the model's main runs, so any that stays shuts the face, and limits the growth by assumption. A lack of deposition by the precursor alone, or a window's upper end, is therefore no sign that it's stable. In the other limit, if its carbon can also become graphite with no barrier, which may be too easy, the precursor alone first goes on depositing at 200 °C in rev-vdW-DF2. Only bare C atoms and chains become graphite, so any other fragments can jam the face, and delay that by over 100 K. IrO2 or IrO3 leaves as fast as its vapour pressure in the model allows at 325 to 650 °C in rev-vdW-DF2; 500 to 650 °C in r²SCAN+rVV10; 325 to 650 °C in optB88-vdW. That rate is an upper bound, and the pressure can be several powers of ten off, so any etching, onset or end of growth there is unsure. Such swings need the model's uniform layer, and may not be real. Up to 400 °C the film is etched as IrO3 in only some functionals (375 to 400 °C in rev-vdW-DF2; 400 °C in optB88-vdW; 50 to 400 °C in RPBE), so that may be their error. At 50 °C that gas's vapour pressure is about 1e-21 Pa in rev-vdW-DF2, 1e-30 Pa in r²SCAN+rVV10, 1e-22 Pa in optB88-vdW and 1e2 Pa in RPBE.", "r²SCAN+rVV10": 125.0, "optB88-vdW": 200.0, "RPBE": 0.0}, {"member": "Ir(CH2CHCHCH2)Cp", "note": "With shared crowding, 0 K. At 300 °C rev-vdW-DF2 favours solid C after Ir(CH2CHCHCH2)Cp, by 0.95 eV an atom; and IrO2 after O2, by 0.42 eV an atom. The model keeps such atoms on top, for another dose to remove, so a real film may be less pure, or that solid. The precursor's carbon has no sink in the model's main runs, so any that stays shuts the face, and limits the growth by assumption. A lack of deposition by the precursor alone, or a window's upper end, is therefore no sign that it's stable. In the other limit, if its carbon can also become graphite with no barrier, which may be too easy, the precursor alone first goes on depositing at 475 °C in rev-vdW-DF2. Only bare C atoms and chains become graphite, so any other fragments can jam the face, and delay that by over 100 K. IrO2 or IrO3 leaves as fast as its vapour pressure in the model allows at 325 to 650 °C in rev-vdW-DF2; 500 to 650 °C in r²SCAN+rVV10; 325 to 650 °C in optB88-vdW. That rate is an upper bound, and the pressure can be several powers of ten off, so any etching, onset or end of growth there is unsure. Up to 400 °C the film is etched as IrO3 in only some functionals (400 °C in rev-vdW-DF2; 400 °C in optB88-vdW; 50 to 400 °C in RPBE), so that may be their error. At 50 °C that gas's vapour pressure is about 1e-21 Pa in rev-vdW-DF2, 1e-30 Pa in r²SCAN+rVV10, 1e-22 Pa in optB88-vdW and 1e2 Pa in RPBE.", "r²SCAN+rVV10": 125.0, "optB88-vdW": 125.0, "RPBE": 0.0}, {"member": "Ir(EtCp)(CO)2", "note": "At 300 °C in rev-vdW-DF2; 600 °C in r²SCAN+rVV10 the deposit rises in step with the precursor's dose, though the precursor alone deposits almost nothing. That run has only the shared steps, and may crowd the precursor's own O, N or Si differently, so either result may be false. As the precursor lands, a ligand already lets go of much of its hold on the metal, so its binding includes that, and its first barriers aren't those of the whole molecule. Whether a search finds such a form is partly chance, and can make similar precursors' binding differ by over 2 eV. The precursor's carbon has no sink in the model's main runs, so any that stays shuts the face, and limits the growth by assumption. A lack of deposition by the precursor alone, or a window's upper end, is therefore no sign that it's stable. Only bare C atoms and chains become graphite, so any other fragments can jam the face, and delay that by over 100 K. IrO2 or IrO3 leaves as fast as its vapour pressure in the model allows at 325 to 650 °C in rev-vdW-DF2; 500 to 650 °C in r²SCAN+rVV10; 350 to 650 °C in optB88-vdW. That rate is an upper bound, and the pressure can be several powers of ten off, so any etching, onset or end of growth there is unsure. Growth counts as self-limited at 350 to 425 °C in r²SCAN+rVV10, but may not be saturated, since at up to 100 K less the deposit rises steeply with a longer dose. Up to 400 °C the film is etched as IrO3 in only some functionals (50 to 400 °C in RPBE), so that may be their error. At 50 °C that gas's vapour pressure is about 1e-21 Pa in rev-vdW-DF2, 1e-30 Pa in r²SCAN+rVV10, 1e-22 Pa in optB88-vdW and 1e2 Pa in RPBE.", "rev-vdW-DF2": 0.0, "optB88-vdW": 0.0, "RPBE": 0.0}, {"member": "Ir(EtCp)(chd)", "note": "With shared crowding, 0 K. The precursor's own deposition leaves 75 K of rev-vdW-DF2's window if its carbon can also become graphite with no barrier. At 325 °C rev-vdW-DF2 favours solid C after Ir(EtCp)(chd), by 0.65 eV an atom; and IrO2 after O2, by 0.40 eV an atom. The model keeps such atoms on top, for another dose to remove, so a real film may be less pure, or that solid. The precursor's carbon has no sink in the model's main runs, so any that stays shuts the face, and limits the growth by assumption. A lack of deposition by the precursor alone, or a window's upper end, is therefore no sign that it's stable. In the other limit, if its carbon can also become graphite with no barrier, which may be too easy, the precursor alone first goes on depositing at 350 °C in rev-vdW-DF2. Only bare C atoms and chains become graphite, so any other fragments can jam the face, and delay that by over 100 K. IrO2 or IrO3 leaves as fast as its vapour pressure in the model allows at 325 to 650 °C in rev-vdW-DF2; 500 to 650 °C in r²SCAN+rVV10; 325 to 650 °C in optB88-vdW. That rate is an upper bound, and the pressure can be several powers of ten off, so any etching, onset or end of growth there is unsure. Up to 400 °C the film is etched as IrO3 in only some functionals (375 to 400 °C in rev-vdW-DF2; 400 °C in optB88-vdW; 50 to 400 °C in RPBE), so that may be their error. At 50 °C that gas's vapour pressure is about 1e-21 Pa in rev-vdW-DF2, 1e-30 Pa in r²SCAN+rVV10, 1e-22 Pa in optB88-vdW and 1e2 Pa in RPBE.", "rev-vdW-DF2": 100.0, "r²SCAN+rVV10": 100.0, "optB88-vdW": 100.0, "RPBE": 0.0}, {"member": "Ir(EtCp)(cod)", "note": "With shared crowding, 0 K. The precursor's own deposition leaves 50 K of rev-vdW-DF2's window if its carbon can also become graphite with no barrier. At 325 °C, in most or all of the last cycles, rev-vdW-DF2 favours solid C after Ir(EtCp)(cod), by 0.66 eV an atom; and IrO2 after O2, by 0.38 eV an atom. The model keeps such atoms on top, for another dose to remove, so a real film may be less pure, or that solid. The precursor's carbon has no sink in the model's main runs, so any that stays shuts the face, and limits the growth by assumption. A lack of deposition by the precursor alone, or a window's upper end, is therefore no sign that it's stable. In the other limit, if its carbon can also become graphite with no barrier, which may be too easy, the precursor alone first goes on depositing at 350 °C in rev-vdW-DF2. Only bare C atoms and chains become graphite, so any other fragments can jam the face, and delay that by over 100 K. IrO2 or IrO3 leaves as fast as its vapour pressure in the model allows at 325 to 650 °C in rev-vdW-DF2; 500 to 650 °C in r²SCAN+rVV10; 350 to 650 °C in optB88-vdW. That rate is an upper bound, and the pressure can be several powers of ten off, so any etching, onset or end of growth there is unsure. At 300 to 325 °C in rev-vdW-DF2 the cycles don't settle, but swing, and their mean is given. Such swings need the model's uniform layer, and may not be real. Up to 400 °C the film is etched as IrO3 in only some functionals (375 to 400 °C in rev-vdW-DF2; 400 °C in optB88-vdW; 50 to 400 °C in RPBE), so that may be their error. At 50 °C that gas's vapour pressure is about 1e-21 Pa in rev-vdW-DF2, 1e-30 Pa in r²SCAN+rVV10, 1e-22 Pa in optB88-vdW and 1e2 Pa in RPBE.", "optB88-vdW": 100.0, "RPBE": 0.0}, {"member": "Ir(Me-amd)(CO)2", "note": "With shared crowding, 0 K. The precursor's own deposition leaves 0 K of rev-vdW-DF2's window if its carbon can also become graphite with no barrier. At 275 °C rev-vdW-DF2 favours solid C after Ir(Me-amd)(CO)2, by 0.91 eV an atom; and IrO2 after O2, by 0.44 eV an atom. The model keeps such atoms on top, for another dose to remove, so a real film may be less pure, or that solid. The precursor's carbon has no sink in the model's main runs, so any that stays shuts the face, and limits the growth by assumption. A lack of deposition by the precursor alone, or a window's upper end, is therefore no sign that it's stable. Only bare C atoms and chains become graphite, so any other fragments can jam the face, and delay that by over 100 K. IrO2 or IrO3 leaves as fast as its vapour pressure in the model allows at 325 to 650 °C in rev-vdW-DF2; 500 to 650 °C in r²SCAN+rVV10; 325 to 650 °C in optB88-vdW. That rate is an upper bound, and the pressure can be several powers of ten off, so any etching, onset or end of growth there is unsure. Growth counts as self-limited at 300 °C in rev-vdW-DF2, but may not be saturated, since at up to 100 K less the deposit rises steeply with a longer dose. Up to 400 °C the film is etched as IrO3 in only some functionals (50 to 400 °C in RPBE), so that may be their error. At 50 °C that gas's vapour pressure is about 1e-21 Pa in rev-vdW-DF2, 1e-30 Pa in r²SCAN+rVV10, 1e-22 Pa in optB88-vdW and 1e2 Pa in RPBE.", "rev-vdW-DF2": 25.0, "optB88-vdW": 0.0, "RPBE": 0.0}, {"member": "Ir(MeCp)(chd)", "note": "With shared crowding, 0 K. At 275 °C rev-vdW-DF2 favours solid C after Ir(MeCp)(chd), by 0.64 eV an atom; and IrO2 after O2, by 0.44 eV an atom. The model keeps such atoms on top, for another dose to remove, so a real film may be less pure, or that solid. The precursor's carbon has no sink in the model's main runs, so any that stays shuts the face, and limits the growth by assumption. A lack of deposition by the precursor alone, or a window's upper end, is therefore no sign that it's stable. In the other limit, if its carbon can also become graphite with no barrier, which may be too easy, the precursor alone first goes on depositing at 425 °C in rev-vdW-DF2. Only bare C atoms and chains become graphite, so any other fragments can jam the face, and delay that by over 100 K. IrO2 or IrO3 leaves as fast as its vapour pressure in the model allows at 325 to 650 °C in rev-vdW-DF2; 500 to 650 °C in r²SCAN+rVV10; 325 to 650 °C in optB88-vdW. That rate is an upper bound, and the pressure can be several powers of ten off, so any etching, onset or end of growth there is unsure. Up to 400 °C the film is etched as IrO3 in only some functionals (400 °C in rev-vdW-DF2; 50 to 400 °C in RPBE), so that may be their error. At 50 °C that gas's vapour pressure is about 1e-21 Pa in rev-vdW-DF2, 1e-30 Pa in r²SCAN+rVV10, 1e-22 Pa in optB88-vdW and 1e2 Pa in RPBE.", "optB88-vdW": 200.0, "RPBE": 0.0}, {"member": "Ir(MeCp)(cod)", "note": "With shared crowding, 0 K. At 325 °C rev-vdW-DF2 favours solid C after Ir(MeCp)(cod), by 0.84 eV an atom; and IrO2 after O2, by 0.40 eV an atom. The model keeps such atoms on top, for another dose to remove, so a real film may be less pure, or that solid. The precursor's carbon has no sink in the model's main runs, so any that stays shuts the face, and limits the growth by assumption. A lack of deposition by the precursor alone, or a window's upper end, is therefore no sign that it's stable. In the other limit, if its carbon can also become graphite with no barrier, which may be too easy, the precursor alone first goes on depositing at 400 °C in rev-vdW-DF2. Only bare C atoms and chains become graphite, so any other fragments can jam the face, and delay that by over 100 K. IrO2 or IrO3 leaves as fast as its vapour pressure in the model allows at 325 to 650 °C in rev-vdW-DF2; 500 to 650 °C in r²SCAN+rVV10; 325 to 650 °C in optB88-vdW. That rate is an upper bound, and the pressure can be several powers of ten off, so any etching, onset or end of growth there is unsure. Up to 400 °C the film is etched as IrO3 in only some functionals (375 to 400 °C in rev-vdW-DF2; 400 °C in optB88-vdW; 50 to 400 °C in RPBE), so that may be their error. At 50 °C that gas's vapour pressure is about 1e-21 Pa in rev-vdW-DF2, 1e-30 Pa in r²SCAN+rVV10, 1e-22 Pa in optB88-vdW and 1e2 Pa in RPBE.", "r²SCAN+rVV10": 100.0, "optB88-vdW": 100.0, "RPBE": 0.0}, {"member": "Ir(acac)(CO)2", "note": "With shared crowding, 0 K. The precursor's own deposition leaves 25 K of rev-vdW-DF2's window if its carbon can also become graphite with no barrier. At 250 °C rev-vdW-DF2 favours solid C after Ir(acac)(CO)2, by 1.08 eV an atom; and IrO2 after O2, by 0.46 eV an atom. The model keeps such atoms on top, for another dose to remove, so a real film may be less pure, or that solid. The precursor's carbon has no sink in the model's main runs, so any that stays shuts the face, and limits the growth by assumption. A lack of deposition by the precursor alone, or a window's upper end, is therefore no sign that it's stable. Only bare C atoms and chains become graphite, so any other fragments can jam the face, and delay that by over 100 K. IrO2 or IrO3 leaves as fast as its vapour pressure in the model allows at 325 to 650 °C in rev-vdW-DF2; 500 to 650 °C in r²SCAN+rVV10; 325 to 650 °C in optB88-vdW. That rate is an upper bound, and the pressure can be several powers of ten off, so any etching, onset or end of growth there is unsure. Up to 400 °C the film is etched as IrO3 in only some functionals (50 to 400 °C in RPBE), so that may be their error. At 50 °C that gas's vapour pressure is about 1e-21 Pa in rev-vdW-DF2, 1e-30 Pa in r²SCAN+rVV10, 1e-22 Pa in optB88-vdW and 1e2 Pa in RPBE.", "optB88-vdW": 125.0, "RPBE": 0.0}, {"member": "Ir(acac)3", "note": "With shared crowding, 0 K. The precursor's own deposition leaves 75 K of rev-vdW-DF2's window if its carbon can also become graphite with no barrier. At 250 °C rev-vdW-DF2 favours solid C after Ir(acac)3, by 0.85 eV an atom; and IrO2 after O2, by 0.46 eV an atom. The model keeps such atoms on top, for another dose to remove, so a real film may be less pure, or that solid. The precursor's carbon has no sink in the model's main runs, so any that stays shuts the face, and limits the growth by assumption. A lack of deposition by the precursor alone, or a window's upper end, is therefore no sign that it's stable. Only bare C atoms and chains become graphite, so any other fragments can jam the face, and delay that by over 100 K. IrO2 or IrO3 leaves as fast as its vapour pressure in the model allows at 325 to 650 °C in rev-vdW-DF2; 500 to 650 °C in r²SCAN+rVV10; 325 to 650 °C in optB88-vdW. That rate is an upper bound, and the pressure can be several powers of ten off, so any etching, onset or end of growth there is unsure. Up to 400 °C the film is etched as IrO3 in only some functionals (375 to 400 °C in rev-vdW-DF2; 400 °C in optB88-vdW; 50 to 400 °C in RPBE), so that may be their error. At 50 °C that gas's vapour pressure is about 1e-21 Pa in rev-vdW-DF2, 1e-30 Pa in r²SCAN+rVV10, 1e-22 Pa in optB88-vdW and 1e2 Pa in RPBE.", "RPBE": 0.0}, {"member": "Ir(cod)Cp", "note": "With shared crowding, 0 K. At 325 °C rev-vdW-DF2 favours solid C after Ir(cod)Cp, by 0.86 eV an atom; and IrO2 after O2, by 0.39 eV an atom; and C after NH3, by 0.09 eV an atom. The model keeps such atoms on top, for another dose to remove, so a real film may be less pure, or that solid. The precursor's carbon has no sink in the model's main runs, so any that stays shuts the face, and limits the growth by assumption. A lack of deposition by the precursor alone, or a window's upper end, is therefore no sign that it's stable. In the other limit, if its carbon can also become graphite with no barrier, which may be too easy, the precursor alone first goes on depositing at 450 °C in rev-vdW-DF2. Only bare C atoms and chains become graphite, so any other fragments can jam the face, and delay that by over 100 K. IrO2 or IrO3 leaves as fast as its vapour pressure in the model allows at 325 to 650 °C in rev-vdW-DF2; 500 to 650 °C in r²SCAN+rVV10; 350 to 650 °C in optB88-vdW. That rate is an upper bound, and the pressure can be several powers of ten off, so any etching, onset or end of growth there is unsure. Up to 400 °C the film is etched as IrO3 in only some functionals (375 to 400 °C in rev-vdW-DF2; 400 °C in optB88-vdW; 50 to 400 °C in RPBE), so that may be their error. At 50 °C that gas's vapour pressure is about 1e-21 Pa in rev-vdW-DF2, 1e-30 Pa in r²SCAN+rVV10, 1e-22 Pa in optB88-vdW and 1e2 Pa in RPBE.", "r²SCAN+rVV10": 100.0, "optB88-vdW": 100.0, "RPBE": 0.0}, {"member": "Ir(hfac)(CO)2", "note": "With shared crowding, 50 K. At 325 °C rev-vdW-DF2 favours solid C after Ir(hfac)(CO)2, by 0.79 eV an atom; and IrO2 after O2, by 0.40 eV an atom. The model keeps such atoms on top, for another dose to remove, so a real film may be less pure, or that solid. The precursor's carbon has no sink in the model's main runs, so any that stays shuts the face, and limits the growth by assumption. A lack of deposition by the precursor alone, or a window's upper end, is therefore no sign that it's stable. In the other limit, if its carbon can also become graphite with no barrier, which may be too easy, the precursor alone still stops up to 650 °C in rev-vdW-DF2. Other residues, or fragments that don't reach bare C, can still shut the face, so that is no sign of stability either. IrO2 or IrO3 leaves as fast as its vapour pressure in the model allows at 325 to 650 °C in rev-vdW-DF2; 500 to 650 °C in r²SCAN+rVV10; 325 to 650 °C in optB88-vdW. That rate is an upper bound, and the pressure can be several powers of ten off, so any etching, onset or end of growth there is unsure. At 250 to 325 °C in r²SCAN+rVV10; 250 °C in optB88-vdW the cycles don't settle, but swing, and their mean is given. Such swings need the model's uniform layer, and may not be real. Up to 400 °C the film is etched as IrO3 in only some functionals (400 °C in rev-vdW-DF2; 50 to 400 °C in RPBE), so that may be their error. At 50 °C that gas's vapour pressure is about 1e-21 Pa in rev-vdW-DF2, 1e-30 Pa in r²SCAN+rVV10, 1e-22 Pa in optB88-vdW and 1e2 Pa in RPBE.", "RPBE": 0.0}, {"member": "IrCl(CO)3", "note": "With shared crowding, 75 K. At 200 °C rev-vdW-DF2 favours solid IrO2 after O2, by 0.38 eV an atom. The model keeps such atoms on top, for another dose to remove, so a real film may be less pure, or that solid. The precursor's carbon has no sink in the model's main runs, so any that stays shuts the face, and limits the growth by assumption. A lack of deposition by the precursor alone, or a window's upper end, is therefore no sign that it's stable. In the other limit, if its carbon can also become graphite with no barrier, which may be too easy, the precursor alone first goes on depositing at 200 °C in rev-vdW-DF2. Only bare C atoms and chains become graphite, so any other fragments can jam the face, and delay that by over 100 K. IrCl3 (which is assumed to be as volatile as IrI3) or IrO2 or IrO3 leaves as fast as its vapour pressure in the model allows at 325 to 650 °C in rev-vdW-DF2; 500 to 650 °C in r²SCAN+rVV10; 325 to 650 °C in optB88-vdW. That rate is an upper bound, and the pressure can be several powers of ten off, so any etching, onset or end of growth there is unsure.", "rev-vdW-DF2": 100.0, "RPBE": 0.0}, {"member": "IrCl3", "note": "IrO2 or IrO3 leaves as fast as its vapour pressure in the model allows at 325 to 650 °C in rev-vdW-DF2; 500 to 650 °C in r²SCAN+rVV10; 325 to 650 °C in optB88-vdW. That rate is an upper bound, and the pressure can be several powers of ten off, so any etching, onset or end of growth there is unsure. In rev-vdW-DF2, if it is as volatile as IrI3, IrCl3's dose is over 10,000 times its vapour pressure at 50 to 600 °C, so it would probably just condense there. The model doesn't let it, so any growth there may be false. Up to 400 °C the film is etched as IrO3 in only some functionals (100 to 400 °C in RPBE), so that may be their error. At 100 °C that gas's vapour pressure is about 1e-16 Pa in rev-vdW-DF2, 1e-25 Pa in r²SCAN+rVV10, 1e-17 Pa in optB88-vdW and 1e3 Pa in RPBE.", "rev-vdW-DF2": 0.0, "optB88-vdW": 0.0, "RPBE": 0.0}, {"member": "IrCp(CO)2", "note": "With shared crowding, 0 K. At 300 °C rev-vdW-DF2 favours solid C after IrCp(CO)2, by 1.24 eV an atom; and IrO2 after O2, by 0.42 eV an atom. The model keeps such atoms on top, for another dose to remove, so a real film may be less pure, or that solid. As the precursor lands, a ligand already lets go of much of its hold on the metal, so its binding includes that, and its first barriers aren't those of the whole molecule. Whether a search finds such a form is partly chance, and can make similar precursors' binding differ by over 2 eV. The precursor's carbon has no sink in the model's main runs, so any that stays shuts the face, and limits the growth by assumption. A lack of deposition by the precursor alone, or a window's upper end, is therefore no sign that it's stable. In the other limit, if its carbon can also become graphite with no barrier, which may be too easy, the precursor alone first goes on depositing at 450 °C in rev-vdW-DF2. Only bare C atoms and chains become graphite, so any other fragments can jam the face, and delay that by over 100 K. IrO2 or IrO3 leaves as fast as its vapour pressure in the model allows at 325 to 650 °C in rev-vdW-DF2; 500 to 650 °C in r²SCAN+rVV10; 325 to 650 °C in optB88-vdW. That rate is an upper bound, and the pressure can be several powers of ten off, so any etching, onset or end of growth there is unsure. Up to 400 °C the film is etched as IrO3 in only some functionals (400 °C in rev-vdW-DF2; 50 to 400 °C in RPBE), so that may be their error. At 50 °C that gas's vapour pressure is about 1e-21 Pa in rev-vdW-DF2, 1e-30 Pa in r²SCAN+rVV10, 1e-22 Pa in optB88-vdW and 1e2 Pa in RPBE.", "r²SCAN+rVV10": 200.0, "RPBE": 0.0}, {"member": "IrH(CO)4", "note": "At 75 °C rev-vdW-DF2 favours solid IrO2 after O2, by 0.43 eV an atom; and IrO2 after NH3, by 0.43 eV an atom. The model keeps such atoms on top, for another dose to remove, so a real film may be less pure, or that solid. The precursor's carbon has no sink in the model's main runs, so any that stays shuts the face, and limits the growth by assumption. A lack of deposition by the precursor alone, or a window's upper end, is therefore no sign that it's stable. In the other limit, if its carbon can also become graphite with no barrier, which may be too easy, the precursor alone first goes on depositing at 75 °C in rev-vdW-DF2. Only bare C atoms and chains become graphite, so any other fragments can jam the face, and delay that by over 100 K. IrO2 or IrO3 leaves as fast as its vapour pressure in the model allows at 325 to 650 °C in rev-vdW-DF2; 500 to 650 °C in r²SCAN+rVV10; 325 to 650 °C in optB88-vdW. That rate is an upper bound, and the pressure can be several powers of ten off, so any etching, onset or end of growth there is unsure. At 50 °C that gas's vapour pressure is about 1e-21 Pa in rev-vdW-DF2, 1e-30 Pa in r²SCAN+rVV10, 1e-22 Pa in optB88-vdW and 1e2 Pa in RPBE.", "optB88-vdW": 25.0, "RPBE": 0.0}, {"member": "IrH(PF3)4", "note": "With shared crowding, 0 K. At 125 °C rev-vdW-DF2 favours solid IrO2 after O2, by 0.45 eV an atom; and IrO2 after NH3, by 0.44 eV an atom. The model keeps such atoms on top, for another dose to remove, so a real film may be less pure, or that solid. IrO2 or IrO3 leaves as fast as its vapour pressure in the model allows at 325 to 650 °C in rev-vdW-DF2; 500 to 650 °C in r²SCAN+rVV10; 325 to 650 °C in optB88-vdW. That rate is an upper bound, and the pressure can be several powers of ten off, so any etching, onset or end of growth there is unsure. Up to 400 °C the film is etched as IrO3 in only some functionals (350 to 400 °C in rev-vdW-DF2; 375 to 400 °C in optB88-vdW; 50 to 400 °C in RPBE), so that may be their error. At 50 °C that gas's vapour pressure is about 1e-21 Pa in rev-vdW-DF2, 1e-30 Pa in r²SCAN+rVV10, 1e-22 Pa in optB88-vdW and 1e2 Pa in RPBE.", "r²SCAN+rVV10": 125.0, "optB88-vdW": 200.0, "RPBE": 0.0}]}]}